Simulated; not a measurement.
{"series": "Thermal ALD on Ru(10-15) with O2", "what_changes": "the metal's precursor", "about": "These values are gathered from the members' own records, and the series may have further members that aren't given here. A pair of members is compared in the methods that have both. The methods disagree on it if two put it in opposite orders, each by more than any stated margin, and it's otherwise too close to tell if one is within that margin. Signs are counted likewise. A percentage is null where the mean size is within the margin. Agreement between methods doesn't show that they're right.", "quantities": [{"quantity": "the lowest temperature at which the film grows, limited or not, in K", "methods_and_checks": ["Our own mean-field simulations of thermal ALD on one face of the film, every 25 °C from 50 to 650 °C, with rate constants from plane-wave DFT: rev-vdW-DF2's structures and vibrations, and each functional's single points. Doses are 10 Pa of the precursor for 2 s and 100 Pa of each co-reactant for 10 s. optB88-vdW is close kin to rev-vdW-DF2, and RPBE has no dispersion, which can give a molecule a false barrier to landing. The model has only the film's own surface and buries free carbon only where a quantity says so, so it can miss the decomposition that ends a real window. It assumes that by-products never return, so that an uphill cycle can run, that a dose of Si or B limits itself, and that just one layer of a compound film can react in a cycle, and mixes freely. It also assumes that H and a co-reactant's own species don't crowd the precursor's, though in DFT's layers they do. Many windows rest on that, so a note gives rev-vdW-DF2's value with shared crowding where it differs. Each cycle has its own list of steps, whose choice can change a carbon-bearing precursor's growth hundreds of times, and decide whether there is any. A full layer can jam, since a step's products need their whole size in it, which can give a false lack of growth. Growth can be very sensitive to those sizes: making one residue 7% smaller cut one cycle's a hundredfold, and giving fragments that differ only in H their own sizes, in place of one, moved some onsets by over 200 K, in several functionals alike. Growth counts as the film's where it's near its composition, the precursor doesn't go on depositing with its residues, and no one foreign solid stays favoured, with over one atom a nm² of its foreign elements on the face, through all the doses (in unlimited growth, the precursor's) of the last cycle, or of most of the last ones where they swing. One usually is after some dose, so a real film may be impure. Growth doesn't count as self-limited where a longer dose of the precursor, or of a co-reactant with Al or Zn, was found to raise the deposit steeply, to several layers. All four functionals put every checked deposition from a halide, a carbonyl or RuO4 too far uphill, by about half of its enthalpy's mean size, so a lack of growth, or etching, may be false even where they agree. This model missed our pass mark against published processes (70% of each outcome right, and temperatures within 50 K, better than guessing their median and 75% in order). So did an earlier version, whose cases guided its changes. It ran at its own doses, on flat faces, and is fitted to no case, but wasn't built blind to any. Growth counted, self-limited or not, at any temperature that the paper tried, unless one foreign solid stayed favoured. The figures are rev-vdW-DF2's. Its new cases are too few for a pass. Of 6 processes that grew the metal, it grew it in 3, but all of those are just old cases with one more dose. In 6 that grew an oxide or a nitride, it grew no metal, but nothing else either. For 7 precursors, its temperatures of decomposition were a mean 219 K from the published ones (42% of the absolute temperature; +162 K with its sign), or 120 K (23%; +40 K) if their carbon can become graphite, against 85 K for guessing their median. Many of the published ones are only upper bounds, and one is disputed. On the old cases, which are no test of the changes, it grew the metal in 19 of the 24 that did (RPBE in 4, and rev-vdW-DF2 in 2 if every adsorbate crowds every other), and wrongly in 3 of the 11 that didn't. It was off by 78 K (16%; +58 K) in 18 lowest reported temperatures of growth, against 47 K for guessing, and by 267 K (50%; +255 K) in 8 of decomposition, or 126 K (24%; +37 K) with graphite, against 86 K. Temperatures outside 50 to 650 °C count as those ends, and without graphite 9 of the 15 precursors didn't decompose below 650 °C. Most of the processes that grew the metal burn the ligands of Ru, Rh or Ir, and none confirms the model's growth from a chloride, or of a silicide or an aluminide. The model also missed our pass mark on published processes for Co, Cu, Ni, Pt, W and four nitrides, with no silicide or aluminide among them. They were listed beforehand, but the model was then changed after runs on closely related cycles, and a few weren't calculated. In rev-vdW-DF2 it grew the metal in 13 of 15 that did (7 if every adsorbate crowds every other, and 4 in RPBE), though two of those were only a Cu precursor's own decomposition. The count stayed at 13 until more of nitrogen's steps were added, which made it 14, but that came after these results had been seen, so the gain is no test. It grew the metal in just 2 of 12 more that had been set aside as poorer tests. It grew a conducting nitride in 2 of 10 that did, and only from 450 °C. Of 28 that gave an oxide, another nitride or nothing, it wrongly grew the conductor in 11 (4 with that crowding), and nothing in 14. With O₂ or O₃ as the only co-reactant, all 12 processes of Co, Cu, Ni and W really gave oxides, but it gave the metal in 7. It was off by a mean 122 K (23% of the absolute temperature; +89 K with its sign) in 11 lowest reported temperatures of growth, most of all on the nitrides, against 79 K for guessing their median. In 11 temperatures of decomposition, many only bounds and none on Cu or Ni, it was off by 264 K (51%; +264 K), or 135 K (26%; +84 K) with graphite, against 66 K. Those figures count as 650 °C the 2 that didn't grow below that, and the 7 that didn't decompose (1 with graphite)."], "members": [{"member": "Ru(C2H5)Cp(CO)2", "note": "At 300 °C rev-vdW-DF2 favours solid C after Ru(C2H5)Cp(CO)2, by 0.06 eV an atom; and RuO2 after O2, by 0.68 eV an atom. The model keeps such atoms on top, for another dose to remove, so a real film may be less pure, or that solid. In the model all sites are alike, and each fragment and top has the best place that was found, so on this face every site can act as the step's edge, and the terraces have no paths of their own. As the precursor lands, a ligand already lets go of much of its hold on the metal, so its binding includes that, and its first barriers aren't those of the whole molecule. Whether a search finds such a form is partly chance, and can make similar precursors' binding differ by over 2 eV. The precursor's carbon has no sink in the model's main runs, so any that stays shuts the face, and limits the growth by assumption. A lack of deposition by the precursor alone, or a window's upper end, is therefore no sign that it's stable. In the other limit, if its carbon can also become graphite with no barrier, which may be too easy, the precursor alone first goes on depositing at 300 °C in rev-vdW-DF2. Only bare C atoms and chains become graphite, so any other fragments can jam the face, and delay that by over 100 K. RuO2 or RuO3 leaves as fast as its vapour pressure in the model allows at 550 to 650 °C in rev-vdW-DF2; 600 to 650 °C in r²SCAN+rVV10; 525 to 650 °C in optB88-vdW; 400 to 575 °C in RPBE. That rate is an upper bound, and the pressure can be several powers of ten off, so any etching, onset or end of growth there is unsure. Up to 400 °C the film is etched as RuO4 in only some functionals (275 to 400 °C in RPBE), so that may be their error. Near or below the simulated amounts of O*, DFT's layers rebuild the face or react, so their saturation is unsure, and a real face may go on reacting.", "rev-vdW-DF2": 448.0, "r²SCAN+rVV10": 473.0, "RPBE": 473.0}, {"member": "Ru(C6H6)(chd)", "note": "With shared crowding, none. How much of it would form wasn't calculated. At 275 °C rev-vdW-DF2 favours solid RuO2 after O2, by 0.70 eV an atom. The model keeps such atoms on top, for another dose to remove, so a real film may be less pure, or that solid. At 300 °C in optB88-vdW the deposit rises in step with the precursor's dose, though the precursor alone deposits almost nothing. That run has only the shared steps, and may crowd the precursor's own O, N or Si differently, so either result may be false. In the model all sites are alike, and each fragment and top has the best place that was found, so on this face every site can act as the step's edge, and the terraces have no paths of their own. As the precursor lands, a ligand already lets go of much of its hold on the metal, so its binding includes that, and its first barriers aren't those of the whole molecule. Whether a search finds such a form is partly chance, and can make similar precursors' binding differ by over 2 eV. The precursor's carbon has no sink in the model's main runs, so any that stays shuts the face, and limits the growth by assumption. A lack of deposition by the precursor alone, or a window's upper end, is therefore no sign that it's stable. In the other limit, if its carbon can also become graphite with no barrier, which may be too easy, the precursor alone first goes on depositing at 300 °C in rev-vdW-DF2. Only bare C atoms and chains become graphite, so any other fragments can jam the face, and delay that by over 100 K. RuO2 or RuO3 leaves as fast as its vapour pressure in the model allows at 550 to 650 °C in rev-vdW-DF2; 600 to 650 °C in r²SCAN+rVV10; 525 to 650 °C in optB88-vdW; 400 to 575 °C in RPBE. That rate is an upper bound, and the pressure can be several powers of ten off, so any etching, onset or end of growth there is unsure. Growth counts as self-limited at 500 °C in rev-vdW-DF2; 550 °C in r²SCAN+rVV10; 500 to 525 °C in optB88-vdW, though it's unlimited at a lower temperature. Only thresholds tell the two apart, so it may still rise in step with the dose. At 275 °C in optB88-vdW the cycles don't settle, but swing, and their mean is given. Such swings need the model's uniform layer, and may not be real. Up to 400 °C the film is etched as RuO4 in only some functionals (300 to 400 °C in RPBE), so that may be their error. Near or below the simulated amounts of O*, DFT's layers rebuild the face or react, so their saturation is unsure, and a real face may go on reacting.", "r²SCAN+rVV10": 598.0, "RPBE": 473.0}, {"member": "Ru(CH2CHCHCH2)(PhEt)", "note": "With shared crowding, none. How much of it would form wasn't calculated. At 250 °C rev-vdW-DF2 favours solid C after Ru(CH2CHCHCH2)(PhEt), by 0.44 eV an atom; and RuO2 after O2, by 0.72 eV an atom. The model keeps such atoms on top, for another dose to remove, so a real film may be less pure, or that solid. In the model all sites are alike, and each fragment and top has the best place that was found, so on this face every site can act as the step's edge, and the terraces have no paths of their own. As the precursor lands, a ligand already lets go of much of its hold on the metal, so its binding includes that, and its first barriers aren't those of the whole molecule. Whether a search finds such a form is partly chance, and can make similar precursors' binding differ by over 2 eV. The precursor's carbon has no sink in the model's main runs, so any that stays shuts the face, and limits the growth by assumption. A lack of deposition by the precursor alone, or a window's upper end, is therefore no sign that it's stable. In the other limit, if its carbon can also become graphite with no barrier, which may be too easy, the precursor alone first goes on depositing at 625 °C in rev-vdW-DF2. Only bare C atoms and chains become graphite, so any other fragments can jam the face, and delay that by over 100 K. RuO2 or RuO3 leaves as fast as its vapour pressure in the model allows at 550 to 650 °C in rev-vdW-DF2; 600 to 650 °C in r²SCAN+rVV10; 525 to 650 °C in optB88-vdW; 400 to 575 °C in RPBE. That rate is an upper bound, and the pressure can be several powers of ten off, so any etching, onset or end of growth there is unsure. Growth counts as self-limited at 400 to 500 °C in rev-vdW-DF2; 375 to 525 °C in r²SCAN+rVV10; 525 °C in optB88-vdW, though it's unlimited at a lower temperature. Only thresholds tell the two apart, so it may still rise in step with the dose. Up to 400 °C the film is etched as RuO4 in only some functionals (200 and 325 to 400 °C in RPBE), so that may be their error. Near or below the simulated amounts of O*, DFT's layers rebuild the face or react, so their saturation is unsure, and a real face may go on reacting.", "rev-vdW-DF2": 448.0, "r²SCAN+rVV10": 473.0, "RPBE": 498.0}, {"member": "Ru(EtCp)(dmpd)", "note": "With shared crowding, 673 K. At 300 °C rev-vdW-DF2 favours solid C after Ru(EtCp)(dmpd), by 0.08 eV an atom; and RuO2 after O2, by 0.68 eV an atom. The model keeps such atoms on top, for another dose to remove, so a real film may be less pure, or that solid. In the model all sites are alike, and each fragment and top has the best place that was found, so on this face every site can act as the step's edge, and the terraces have no paths of their own. As the precursor lands, a ligand already lets go of much of its hold on the metal, so its binding includes that, and its first barriers aren't those of the whole molecule. Whether a search finds such a form is partly chance, and can make similar precursors' binding differ by over 2 eV. The precursor's carbon has no sink in the model's main runs, so any that stays shuts the face, and limits the growth by assumption. A lack of deposition by the precursor alone, or a window's upper end, is therefore no sign that it's stable. In the other limit, if its carbon can also become graphite with no barrier, which may be too easy, the precursor alone first goes on depositing at 275 °C in rev-vdW-DF2. Only bare C atoms and chains become graphite, so any other fragments can jam the face, and delay that by over 100 K. RuO2 or RuO3 leaves as fast as its vapour pressure in the model allows at 550 to 650 °C in rev-vdW-DF2; 600 to 650 °C in r²SCAN+rVV10; 525 to 650 °C in optB88-vdW; 400 to 575 °C in RPBE. That rate is an upper bound, and the pressure can be several powers of ten off, so any etching, onset or end of growth there is unsure. Up to 400 °C the film is etched as RuO4 in only some functionals (250 to 400 °C in RPBE), so that may be their error. Near or below the simulated amounts of O*, DFT's layers rebuild the face or react, so their saturation is unsure, and a real face may go on reacting.", "rev-vdW-DF2": 448.0, "r²SCAN+rVV10": 473.0, "RPBE": 448.0}, {"member": "Ru(EtCp)2", "note": "None up to 923 K in RPBE. With shared crowding, none. At 300 °C rev-vdW-DF2 favours solid RuO2 after O2, by 0.68 eV an atom. The model keeps such atoms on top, for another dose to remove, so a real film may be less pure, or that solid. In the model all sites are alike, and each fragment and top has the best place that was found, so on this face every site can act as the step's edge, and the terraces have no paths of their own. As the precursor lands, a ligand already lets go of much of its hold on the metal, so its binding includes that, and its first barriers aren't those of the whole molecule. Whether a search finds such a form is partly chance, and can make similar precursors' binding differ by over 2 eV. The precursor's carbon has no sink in the model's main runs, so any that stays shuts the face, and limits the growth by assumption. A lack of deposition by the precursor alone, or a window's upper end, is therefore no sign that it's stable. In the other limit, if its carbon can also become graphite with no barrier, which may be too easy, the precursor alone first goes on depositing at 300 °C in rev-vdW-DF2. Only bare C atoms and chains become graphite, so any other fragments can jam the face, and delay that by over 100 K. RuO2 or RuO3 leaves as fast as its vapour pressure in the model allows at 550 to 650 °C in rev-vdW-DF2; 600 to 650 °C in r²SCAN+rVV10; 525 to 650 °C in optB88-vdW; 400 to 575 °C in RPBE. That rate is an upper bound, and the pressure can be several powers of ten off, so any etching, onset or end of growth there is unsure. Up to 400 °C the film is etched as RuO4 in only some functionals (200 to 400 °C in RPBE), so that may be their error. Near or below the simulated amounts of O*, DFT's layers rebuild the face or react, so their saturation is unsure, and a real face may go on reacting.", "rev-vdW-DF2": 448.0, "r²SCAN+rVV10": 473.0}, {"member": "Ru(Me-amd)2(CO)2", "note": "With shared crowding, none. The cycles already deposit from 373 K in optB88-vdW (solid C), and only the favouring of that solid keeps this from counting. How much of it would form wasn't calculated. At 325 °C rev-vdW-DF2 favours solid RuO2 after O2, by 0.66 eV an atom. The model keeps such atoms on top, for another dose to remove, so a real film may be less pure, or that solid. In the model all sites are alike, and each fragment and top has the best place that was found, so on this face every site can act as the step's edge, and the terraces have no paths of their own. As the precursor lands, a ligand already lets go of much of its hold on the metal, so its binding includes that, and its first barriers aren't those of the whole molecule. Whether a search finds such a form is partly chance, and can make similar precursors' binding differ by over 2 eV. The precursor's carbon has no sink in the model's main runs, so any that stays shuts the face, and limits the growth by assumption. A lack of deposition by the precursor alone, or a window's upper end, is therefore no sign that it's stable. In the other limit, if its carbon can also become graphite with no barrier, which may be too easy, the precursor alone first goes on depositing at 125 °C in rev-vdW-DF2. Only bare C atoms and chains become graphite, so any other fragments can jam the face, and delay that by over 100 K. RuO2 or RuO3 leaves as fast as its vapour pressure in the model allows at 550 to 650 °C in rev-vdW-DF2; 600 to 650 °C in r²SCAN+rVV10; 525 to 650 °C in optB88-vdW; 400 to 575 °C in RPBE. That rate is an upper bound, and the pressure can be several powers of ten off, so any etching, onset or end of growth there is unsure. Growth counts as self-limited at 125 and 250 to 500 °C in optB88-vdW, though it's unlimited at a lower temperature. Only thresholds tell the two apart, so it may still rise in step with the dose. At 125 °C in optB88-vdW the cycles don't settle, but swing, and their mean is given. Such swings need the model's uniform layer, and may not be real. Up to 400 °C the film is etched as RuO4 in only some functionals (300 to 400 °C in RPBE), so that may be their error. Near or below the simulated amounts of O*, DFT's layers rebuild the face or react, so their saturation is unsure, and a real face may go on reacting.", "rev-vdW-DF2": 498.0, "r²SCAN+rVV10": 498.0, "RPBE": 473.0}, {"member": "Ru(PhEt)(chd)", "note": "With shared crowding, none. At 275 °C, in most or all of the last cycles, rev-vdW-DF2 favours solid RuO2 after O2, by 0.70 eV an atom. The model keeps such atoms on top, for another dose to remove, so a real film may be less pure, or that solid. In the model all sites are alike, and each fragment and top has the best place that was found, so on this face every site can act as the step's edge, and the terraces have no paths of their own. As the precursor lands, a ligand already lets go of much of its hold on the metal, so its binding includes that, and its first barriers aren't those of the whole molecule. Whether a search finds such a form is partly chance, and can make similar precursors' binding differ by over 2 eV. The precursor's carbon has no sink in the model's main runs, so any that stays shuts the face, and limits the growth by assumption. A lack of deposition by the precursor alone, or a window's upper end, is therefore no sign that it's stable. In the other limit, if its carbon can also become graphite with no barrier, which may be too easy, the precursor alone first goes on depositing at 275 °C in rev-vdW-DF2. Only bare C atoms and chains become graphite, so any other fragments can jam the face, and delay that by over 100 K. RuO2 or RuO3 leaves as fast as its vapour pressure in the model allows at 550 to 650 °C in rev-vdW-DF2; 600 to 650 °C in r²SCAN+rVV10; 525 to 650 °C in optB88-vdW; 400 to 575 °C in RPBE. That rate is an upper bound, and the pressure can be several powers of ten off, so any etching, onset or end of growth there is unsure. At 275 °C in rev-vdW-DF2; 275 °C in r²SCAN+rVV10; 225 °C in RPBE the cycles don't settle, but swing, and their mean is given. Such swings need the model's uniform layer, and may not be real. Up to 400 °C the film is etched as RuO4 in only some functionals (350 to 400 °C in RPBE), so that may be their error. Near or below the simulated amounts of O*, DFT's layers rebuild the face or react, so their saturation is unsure, and a real face may go on reacting.", "RPBE": 473.0}, {"member": "Ru(acac)2(CO)2", "note": "With shared crowding, none. At 325 °C rev-vdW-DF2 favours solid C after Ru(acac)2(CO)2, by 0.51 eV an atom; and RuO2 after O2, by 0.66 eV an atom. The model keeps such atoms on top, for another dose to remove, so a real film may be less pure, or that solid. In the model all sites are alike, and each fragment and top has the best place that was found, so on this face every site can act as the step's edge, and the terraces have no paths of their own. The precursor's carbon has no sink in the model's main runs, so any that stays shuts the face, and limits the growth by assumption. A lack of deposition by the precursor alone, or a window's upper end, is therefore no sign that it's stable. In the other limit, if its carbon can also become graphite with no barrier, which may be too easy, the precursor alone first goes on depositing at 250 °C in rev-vdW-DF2. Only bare C atoms and chains become graphite, so any other fragments can jam the face, and delay that by over 100 K. RuO2 or RuO3 leaves as fast as its vapour pressure in the model allows at 550 to 650 °C in rev-vdW-DF2; 600 to 650 °C in r²SCAN+rVV10; 525 to 650 °C in optB88-vdW; 400 to 575 °C in RPBE. That rate is an upper bound, and the pressure can be several powers of ten off, so any etching, onset or end of growth there is unsure. Up to 400 °C the film is etched as RuO4 in only some functionals (250 to 400 °C in RPBE), so that may be their error. Near or below the simulated amounts of O*, DFT's layers rebuild the face or react, so their saturation is unsure, and a real face may go on reacting.", "rev-vdW-DF2": 498.0, "r²SCAN+rVV10": 448.0, "RPBE": 448.0}, {"member": "Ru(acac)3", "note": "With shared crowding, none. How much of it would form wasn't calculated. At 300 °C rev-vdW-DF2 favours solid C after Ru(acac)3, by 0.52 eV an atom; and RuO2 after O2, by 0.68 eV an atom. The model keeps such atoms on top, for another dose to remove, so a real film may be less pure, or that solid. In the model all sites are alike, and each fragment and top has the best place that was found, so on this face every site can act as the step's edge, and the terraces have no paths of their own. As the precursor lands, a ligand already lets go of much of its hold on the metal, so its binding includes that, and its first barriers aren't those of the whole molecule. Whether a search finds such a form is partly chance, and can make similar precursors' binding differ by over 2 eV. The precursor's carbon has no sink in the model's main runs, so any that stays shuts the face, and limits the growth by assumption. A lack of deposition by the precursor alone, or a window's upper end, is therefore no sign that it's stable. In the other limit, if its carbon can also become graphite with no barrier, which may be too easy, the precursor alone first goes on depositing at 250 °C in rev-vdW-DF2. Only bare C atoms and chains become graphite, so any other fragments can jam the face, and delay that by over 100 K. RuO2 or RuO3 leaves as fast as its vapour pressure in the model allows at 550 to 650 °C in rev-vdW-DF2; 600 to 650 °C in r²SCAN+rVV10; 525 to 650 °C in optB88-vdW; 400 to 575 °C in RPBE. That rate is an upper bound, and the pressure can be several powers of ten off, so any etching, onset or end of growth there is unsure. Up to 400 °C the film is etched as RuO4 in only some functionals (250 to 400 °C in RPBE), so that may be their error. Near or below the simulated amounts of O*, DFT's layers rebuild the face or react, so their saturation is unsure, and a real face may go on reacting.", "rev-vdW-DF2": 473.0, "r²SCAN+rVV10": 423.0, "RPBE": 448.0}, {"member": "Ru(chd)(CO)3", "note": "None up to 923 K in optB88-vdW. Perhaps lower in rev-vdW-DF2 and RPBE. With shared crowding, none. The cycles already deposit from 348 K in optB88-vdW (solid C), and only the favouring of that solid keeps this from counting. How much of it would form wasn't calculated. At 50 °C rev-vdW-DF2 favours solid C after Ru(chd)(CO)3, by 0.05 eV an atom; and RuO2 after O2, by 0.89 eV an atom. The model keeps such atoms on top, for another dose to remove, so a real film may be less pure, or that solid. In the model all sites are alike, and each fragment and top has the best place that was found, so on this face every site can act as the step's edge, and the terraces have no paths of their own. As the precursor lands, a ligand already lets go of much of its hold on the metal, so its binding includes that, and its first barriers aren't those of the whole molecule. Whether a search finds such a form is partly chance, and can make similar precursors' binding differ by over 2 eV. The precursor's carbon has no sink in the model's main runs, so any that stays shuts the face, and limits the growth by assumption. A lack of deposition by the precursor alone, or a window's upper end, is therefore no sign that it's stable. In the other limit, if its carbon can also become graphite with no barrier, which may be too easy, the precursor alone first goes on depositing at 50 °C in rev-vdW-DF2. Only bare C atoms and chains become graphite, so any other fragments can jam the face, and delay that by over 100 K. RuO2 or RuO3 leaves as fast as its vapour pressure in the model allows at 550 to 650 °C in rev-vdW-DF2; 600 to 650 °C in r²SCAN+rVV10; 525 to 650 °C in optB88-vdW; 400 to 575 °C in RPBE. That rate is an upper bound, and the pressure can be several powers of ten off, so any etching, onset or end of growth there is unsure. Near or below the simulated amounts of O*, DFT's layers rebuild the face or react, so their saturation is unsure, and a real face may go on reacting.", "r²SCAN+rVV10": 348.0}, {"member": "Ru(cymene)(chd)", "note": "With shared crowding, none. How much of it would form wasn't calculated. At 350 °C, in most or all of the last cycles, rev-vdW-DF2 favours solid C after Ru(cymene)(chd), by 0.05 eV an atom; and RuO2 after O2, by 0.64 eV an atom. The model keeps such atoms on top, for another dose to remove, so a real film may be less pure, or that solid. In the model all sites are alike, and each fragment and top has the best place that was found, so on this face every site can act as the step's edge, and the terraces have no paths of their own. As the precursor lands, a ligand already lets go of much of its hold on the metal, so its binding includes that, and its first barriers aren't those of the whole molecule. Whether a search finds such a form is partly chance, and can make similar precursors' binding differ by over 2 eV. The precursor's carbon has no sink in the model's main runs, so any that stays shuts the face, and limits the growth by assumption. A lack of deposition by the precursor alone, or a window's upper end, is therefore no sign that it's stable. In the other limit, if its carbon can also become graphite with no barrier, which may be too easy, the precursor alone first goes on depositing at 225 °C in rev-vdW-DF2. Only bare C atoms and chains become graphite, so any other fragments can jam the face, and delay that by over 100 K. RuO2 or RuO3 leaves as fast as its vapour pressure in the model allows at 550 to 650 °C in rev-vdW-DF2; 600 to 650 °C in r²SCAN+rVV10; 525 to 650 °C in optB88-vdW; 400 to 575 °C in RPBE. That rate is an upper bound, and the pressure can be several powers of ten off, so any etching, onset or end of growth there is unsure. Up to 400 °C the film is etched as RuO4 in only some functionals (200 °C in RPBE), so that may be their error. Near or below the simulated amounts of O*, DFT's layers rebuild the face or react, so their saturation is unsure, and a real face may go on reacting.", "rev-vdW-DF2": 623.0, "r²SCAN+rVV10": 598.0, "RPBE": 498.0}, {"member": "Ru(dmbd)(CO)3", "note": "With shared crowding, none. How much of it would form wasn't calculated. At 300 °C rev-vdW-DF2 favours solid C after Ru(dmbd)(CO)3, by 0.77 eV an atom; and RuO2 after O2, by 0.68 eV an atom. The model keeps such atoms on top, for another dose to remove, so a real film may be less pure, or that solid. In the model all sites are alike, and each fragment and top has the best place that was found, so on this face every site can act as the step's edge, and the terraces have no paths of their own. As the precursor lands, a ligand already lets go of much of its hold on the metal, so its binding includes that, and its first barriers aren't those of the whole molecule. Whether a search finds such a form is partly chance, and can make similar precursors' binding differ by over 2 eV. The precursor's carbon has no sink in the model's main runs, so any that stays shuts the face, and limits the growth by assumption. A lack of deposition by the precursor alone, or a window's upper end, is therefore no sign that it's stable. In the other limit, if its carbon can also become graphite with no barrier, which may be too easy, the precursor alone first goes on depositing at 200 °C in rev-vdW-DF2. Only bare C atoms and chains become graphite, so any other fragments can jam the face, and delay that by over 100 K. RuO2 or RuO3 leaves as fast as its vapour pressure in the model allows at 550 to 650 °C in rev-vdW-DF2; 600 to 650 °C in r²SCAN+rVV10; 525 to 650 °C in optB88-vdW; 400 to 575 °C in RPBE. That rate is an upper bound, and the pressure can be several powers of ten off, so any etching, onset or end of growth there is unsure. Growth counts as self-limited at 275 °C in RPBE, though it's unlimited at a lower temperature. Only thresholds tell the two apart, so it may still rise in step with the dose. At 175 °C in rev-vdW-DF2; 200 °C in r²SCAN+rVV10; 175 °C in optB88-vdW the cycles don't settle, but swing, and their mean is given. Such swings need the model's uniform layer, and may not be real. Up to 400 °C the film is etched as RuO4 in only some functionals (300 to 400 °C in RPBE), so that may be their error. Near or below the simulated amounts of O*, DFT's layers rebuild the face or react, so their saturation is unsure, and a real face may go on reacting.", "rev-vdW-DF2": 373.0, "r²SCAN+rVV10": 498.0}, {"member": "Ru(dmpd)2", "note": "With shared crowding, none. How much of it would form wasn't calculated. At 300 °C rev-vdW-DF2 favours solid C after Ru(dmpd)2, by 0.64 eV an atom; and RuO2 after O2, by 0.68 eV an atom. The model keeps such atoms on top, for another dose to remove, so a real film may be less pure, or that solid. In the model all sites are alike, and each fragment and top has the best place that was found, so on this face every site can act as the step's edge, and the terraces have no paths of their own. As the precursor lands, a ligand already lets go of much of its hold on the metal, so its binding includes that, and its first barriers aren't those of the whole molecule. Whether a search finds such a form is partly chance, and can make similar precursors' binding differ by over 2 eV. The precursor's carbon has no sink in the model's main runs, so any that stays shuts the face, and limits the growth by assumption. A lack of deposition by the precursor alone, or a window's upper end, is therefore no sign that it's stable. In the other limit, if its carbon can also become graphite with no barrier, which may be too easy, the precursor alone first goes on depositing at 175 °C in rev-vdW-DF2. Only bare C atoms and chains become graphite, so any other fragments can jam the face, and delay that by over 100 K. RuO2 or RuO3 leaves as fast as its vapour pressure in the model allows at 550 to 650 °C in rev-vdW-DF2; 600 to 650 °C in r²SCAN+rVV10; 525 to 650 °C in optB88-vdW; 400 to 575 °C in RPBE. That rate is an upper bound, and the pressure can be several powers of ten off, so any etching, onset or end of growth there is unsure. Up to 400 °C the film is etched as RuO4 in only some functionals (250 to 400 °C in RPBE), so that may be their error. Near or below the simulated amounts of O*, DFT's layers rebuild the face or react, so their saturation is unsure, and a real face may go on reacting.", "rev-vdW-DF2": 448.0, "r²SCAN+rVV10": 473.0, "RPBE": 423.0}, {"member": "Ru(tmm)(CO)3", "note": "With shared crowding, 748 K. At 275 °C rev-vdW-DF2 favours solid C after Ru(tmm)(CO)3, by 0.94 eV an atom; and RuO2 after O2, by 0.70 eV an atom. The model keeps such atoms on top, for another dose to remove, so a real film may be less pure, or that solid. In the model all sites are alike, and each fragment and top has the best place that was found, so on this face every site can act as the step's edge, and the terraces have no paths of their own. As the precursor lands, a ligand already lets go of much of its hold on the metal, so its binding includes that, and its first barriers aren't those of the whole molecule. Whether a search finds such a form is partly chance, and can make similar precursors' binding differ by over 2 eV. The precursor's carbon has no sink in the model's main runs, so any that stays shuts the face, and limits the growth by assumption. A lack of deposition by the precursor alone, or a window's upper end, is therefore no sign that it's stable. In the other limit, if its carbon can also become graphite with no barrier, which may be too easy, the precursor alone first goes on depositing at 125 °C in rev-vdW-DF2. Only bare C atoms and chains become graphite, so any other fragments can jam the face, and delay that by over 100 K. RuO2 or RuO3 leaves as fast as its vapour pressure in the model allows at 550 to 650 °C in rev-vdW-DF2; 600 to 650 °C in r²SCAN+rVV10; 525 to 650 °C in optB88-vdW; 400 to 575 °C in RPBE. That rate is an upper bound, and the pressure can be several powers of ten off, so any etching, onset or end of growth there is unsure. Up to 400 °C the film is etched as RuO4 in only some functionals (275 to 400 °C in RPBE), so that may be their error. Near or below the simulated amounts of O*, DFT's layers rebuild the face or react, so their saturation is unsure, and a real face may go on reacting.", "RPBE": 473.0}, {"member": "RuCp2", "note": "With shared crowding, none. At 300 °C rev-vdW-DF2 favours solid C after RuCp2, by 0.05 eV an atom; and RuO2 after O2, by 0.68 eV an atom. The model keeps such atoms on top, for another dose to remove, so a real film may be less pure, or that solid. In the model all sites are alike, and each fragment and top has the best place that was found, so on this face every site can act as the step's edge, and the terraces have no paths of their own. As the precursor lands, a ligand already lets go of much of its hold on the metal, so its binding includes that, and its first barriers aren't those of the whole molecule. Whether a search finds such a form is partly chance, and can make similar precursors' binding differ by over 2 eV. The precursor's carbon has no sink in the model's main runs, so any that stays shuts the face, and limits the growth by assumption. A lack of deposition by the precursor alone, or a window's upper end, is therefore no sign that it's stable. In the other limit, if its carbon can also become graphite with no barrier, which may be too easy, the precursor alone first goes on depositing at 300 °C in rev-vdW-DF2. Only bare C atoms and chains become graphite, so any other fragments can jam the face, and delay that by over 100 K. RuO2 or RuO3 leaves as fast as its vapour pressure in the model allows at 550 to 650 °C in rev-vdW-DF2; 600 to 650 °C in r²SCAN+rVV10; 525 to 650 °C in optB88-vdW; 400 to 575 °C in RPBE. That rate is an upper bound, and the pressure can be several powers of ten off, so any etching, onset or end of growth there is unsure. Up to 400 °C the film is etched as RuO4 in only some functionals (275 to 400 °C in RPBE), so that may be their error. Near or below the simulated amounts of O*, DFT's layers rebuild the face or react, so their saturation is unsure, and a real face may go on reacting.", "rev-vdW-DF2": 448.0, "r²SCAN+rVV10": 473.0, "RPBE": 473.0}]}, {"quantity": "the lowest temperature at which the precursor by itself goes on depositing its metal, or a carbide, nitride, oxide or phosphide of it, in K", "methods_and_checks": ["Our own mean-field simulations of thermal ALD on one face of the film, every 25 °C from 50 to 650 °C, with rate constants from plane-wave DFT: rev-vdW-DF2's structures and vibrations, and each functional's single points. Doses are 10 Pa of the precursor for 2 s and 100 Pa of each co-reactant for 10 s. optB88-vdW is close kin to rev-vdW-DF2, and RPBE has no dispersion, which can give a molecule a false barrier to landing. The model has only the film's own surface and buries free carbon only where a quantity says so, so it can miss the decomposition that ends a real window. It assumes that by-products never return, so that an uphill cycle can run, that a dose of Si or B limits itself, and that just one layer of a compound film can react in a cycle, and mixes freely. It also assumes that H and a co-reactant's own species don't crowd the precursor's, though in DFT's layers they do. Many windows rest on that, so a note gives rev-vdW-DF2's value with shared crowding where it differs. Each cycle has its own list of steps, whose choice can change a carbon-bearing precursor's growth hundreds of times, and decide whether there is any. A full layer can jam, since a step's products need their whole size in it, which can give a false lack of growth. Growth can be very sensitive to those sizes: making one residue 7% smaller cut one cycle's a hundredfold, and giving fragments that differ only in H their own sizes, in place of one, moved some onsets by over 200 K, in several functionals alike. Growth counts as the film's where it's near its composition, the precursor doesn't go on depositing with its residues, and no one foreign solid stays favoured, with over one atom a nm² of its foreign elements on the face, through all the doses (in unlimited growth, the precursor's) of the last cycle, or of most of the last ones where they swing. One usually is after some dose, so a real film may be impure. Growth doesn't count as self-limited where a longer dose of the precursor, or of a co-reactant with Al or Zn, was found to raise the deposit steeply, to several layers. All four functionals put every checked deposition from a halide, a carbonyl or RuO4 too far uphill, by about half of its enthalpy's mean size, so a lack of growth, or etching, may be false even where they agree. This model missed our pass mark against published processes (70% of each outcome right, and temperatures within 50 K, better than guessing their median and 75% in order). So did an earlier version, whose cases guided its changes. It ran at its own doses, on flat faces, and is fitted to no case, but wasn't built blind to any. Growth counted, self-limited or not, at any temperature that the paper tried, unless one foreign solid stayed favoured. The figures are rev-vdW-DF2's. Its new cases are too few for a pass. Of 6 processes that grew the metal, it grew it in 3, but all of those are just old cases with one more dose. In 6 that grew an oxide or a nitride, it grew no metal, but nothing else either. For 7 precursors, its temperatures of decomposition were a mean 219 K from the published ones (42% of the absolute temperature; +162 K with its sign), or 120 K (23%; +40 K) if their carbon can become graphite, against 85 K for guessing their median. Many of the published ones are only upper bounds, and one is disputed. On the old cases, which are no test of the changes, it grew the metal in 19 of the 24 that did (RPBE in 4, and rev-vdW-DF2 in 2 if every adsorbate crowds every other), and wrongly in 3 of the 11 that didn't. It was off by 78 K (16%; +58 K) in 18 lowest reported temperatures of growth, against 47 K for guessing, and by 267 K (50%; +255 K) in 8 of decomposition, or 126 K (24%; +37 K) with graphite, against 86 K. Temperatures outside 50 to 650 °C count as those ends, and without graphite 9 of the 15 precursors didn't decompose below 650 °C. Most of the processes that grew the metal burn the ligands of Ru, Rh or Ir, and none confirms the model's growth from a chloride, or of a silicide or an aluminide. The model also missed our pass mark on published processes for Co, Cu, Ni, Pt, W and four nitrides, with no silicide or aluminide among them. They were listed beforehand, but the model was then changed after runs on closely related cycles, and a few weren't calculated. In rev-vdW-DF2 it grew the metal in 13 of 15 that did (7 if every adsorbate crowds every other, and 4 in RPBE), though two of those were only a Cu precursor's own decomposition. The count stayed at 13 until more of nitrogen's steps were added, which made it 14, but that came after these results had been seen, so the gain is no test. It grew the metal in just 2 of 12 more that had been set aside as poorer tests. It grew a conducting nitride in 2 of 10 that did, and only from 450 °C. Of 28 that gave an oxide, another nitride or nothing, it wrongly grew the conductor in 11 (4 with that crowding), and nothing in 14. With O₂ or O₃ as the only co-reactant, all 12 processes of Co, Cu, Ni and W really gave oxides, but it gave the metal in 7. It was off by a mean 122 K (23% of the absolute temperature; +89 K with its sign) in 11 lowest reported temperatures of growth, most of all on the nitrides, against 79 K for guessing their median. In 11 temperatures of decomposition, many only bounds and none on Cu or Ni, it was off by 264 K (51%; +264 K), or 135 K (26%; +84 K) with graphite, against 66 K. Those figures count as 650 °C the 2 that didn't grow below that, and the 7 that didn't decompose (1 with graphite)."], "members": [{"member": "Ru(C2H5)Cp(CO)2", "note": "No temperature can be given in rev-vdW-DF2, r²SCAN+rVV10, optB88-vdW and RPBE. In the model all sites are alike, and each fragment and top has the best place that was found, so on this face every site can act as the step's edge, and the terraces have no paths of their own. As the precursor lands, a ligand already lets go of much of its hold on the metal, so its binding includes that, and its first barriers aren't those of the whole molecule. Whether a search finds such a form is partly chance, and can make similar precursors' binding differ by over 2 eV. The precursor's carbon has no sink in the model's main runs, so any that stays shuts the face, and limits the growth by assumption. A lack of deposition by the precursor alone, or a window's upper end, is therefore no sign that it's stable. In the other limit, if its carbon can also become graphite with no barrier, which may be too easy, the precursor alone first goes on depositing at 300 °C in rev-vdW-DF2. Only bare C atoms and chains become graphite, so any other fragments can jam the face, and delay that by over 100 K. Near or below the simulated amounts of O*, DFT's layers rebuild the face or react, so their saturation is unsure, and a real face may go on reacting."}, {"member": "Ru(C6H6)(chd)", "note": "No temperature can be given in rev-vdW-DF2, r²SCAN+rVV10, optB88-vdW and RPBE. At 300 °C in optB88-vdW the deposit rises in step with the precursor's dose, though the precursor alone deposits almost nothing. That run has only the shared steps, and may crowd the precursor's own O, N or Si differently, so either result may be false. In the model all sites are alike, and each fragment and top has the best place that was found, so on this face every site can act as the step's edge, and the terraces have no paths of their own. As the precursor lands, a ligand already lets go of much of its hold on the metal, so its binding includes that, and its first barriers aren't those of the whole molecule. Whether a search finds such a form is partly chance, and can make similar precursors' binding differ by over 2 eV. The precursor's carbon has no sink in the model's main runs, so any that stays shuts the face, and limits the growth by assumption. A lack of deposition by the precursor alone, or a window's upper end, is therefore no sign that it's stable. In the other limit, if its carbon can also become graphite with no barrier, which may be too easy, the precursor alone first goes on depositing at 300 °C in rev-vdW-DF2. Only bare C atoms and chains become graphite, so any other fragments can jam the face, and delay that by over 100 K."}, {"member": "Ru(CH2CHCHCH2)(PhEt)", "note": "No temperature can be given in rev-vdW-DF2, r²SCAN+rVV10, optB88-vdW and RPBE. In the model all sites are alike, and each fragment and top has the best place that was found, so on this face every site can act as the step's edge, and the terraces have no paths of their own. As the precursor lands, a ligand already lets go of much of its hold on the metal, so its binding includes that, and its first barriers aren't those of the whole molecule. Whether a search finds such a form is partly chance, and can make similar precursors' binding differ by over 2 eV. The precursor's carbon has no sink in the model's main runs, so any that stays shuts the face, and limits the growth by assumption. A lack of deposition by the precursor alone, or a window's upper end, is therefore no sign that it's stable. In the other limit, if its carbon can also become graphite with no barrier, which may be too easy, the precursor alone first goes on depositing at 625 °C in rev-vdW-DF2. Only bare C atoms and chains become graphite, so any other fragments can jam the face, and delay that by over 100 K."}, {"member": "Ru(EtCp)(dmpd)", "note": "No temperature can be given in rev-vdW-DF2, r²SCAN+rVV10, optB88-vdW and RPBE. In the model all sites are alike, and each fragment and top has the best place that was found, so on this face every site can act as the step's edge, and the terraces have no paths of their own. As the precursor lands, a ligand already lets go of much of its hold on the metal, so its binding includes that, and its first barriers aren't those of the whole molecule. Whether a search finds such a form is partly chance, and can make similar precursors' binding differ by over 2 eV. The precursor's carbon has no sink in the model's main runs, so any that stays shuts the face, and limits the growth by assumption. A lack of deposition by the precursor alone, or a window's upper end, is therefore no sign that it's stable. In the other limit, if its carbon can also become graphite with no barrier, which may be too easy, the precursor alone first goes on depositing at 275 °C in rev-vdW-DF2. Only bare C atoms and chains become graphite, so any other fragments can jam the face, and delay that by over 100 K."}, {"member": "Ru(EtCp)2", "note": "No temperature can be given in rev-vdW-DF2, r²SCAN+rVV10, optB88-vdW and RPBE. In the model all sites are alike, and each fragment and top has the best place that was found, so on this face every site can act as the step's edge, and the terraces have no paths of their own. As the precursor lands, a ligand already lets go of much of its hold on the metal, so its binding includes that, and its first barriers aren't those of the whole molecule. Whether a search finds such a form is partly chance, and can make similar precursors' binding differ by over 2 eV. The precursor's carbon has no sink in the model's main runs, so any that stays shuts the face, and limits the growth by assumption. A lack of deposition by the precursor alone, or a window's upper end, is therefore no sign that it's stable. In the other limit, if its carbon can also become graphite with no barrier, which may be too easy, the precursor alone first goes on depositing at 300 °C in rev-vdW-DF2. Only bare C atoms and chains become graphite, so any other fragments can jam the face, and delay that by over 100 K."}, {"member": "Ru(Me-amd)2(CO)2", "note": "No temperature can be given in rev-vdW-DF2, r²SCAN+rVV10 and optB88-vdW. With shared crowding, 348 K. In the model all sites are alike, and each fragment and top has the best place that was found, so on this face every site can act as the step's edge, and the terraces have no paths of their own. As the precursor lands, a ligand already lets go of much of its hold on the metal, so its binding includes that, and its first barriers aren't those of the whole molecule. Whether a search finds such a form is partly chance, and can make similar precursors' binding differ by over 2 eV. The precursor's carbon has no sink in the model's main runs, so any that stays shuts the face, and limits the growth by assumption. A lack of deposition by the precursor alone, or a window's upper end, is therefore no sign that it's stable. In the other limit, if its carbon can also become graphite with no barrier, which may be too easy, the precursor alone first goes on depositing at 125 °C in rev-vdW-DF2. Only bare C atoms and chains become graphite, so any other fragments can jam the face, and delay that by over 100 K. Near or below the simulated amounts of O*, DFT's layers rebuild the face or react, so their saturation is unsure, and a real face may go on reacting."}, {"member": "Ru(PhEt)(chd)", "note": "No temperature can be given in rev-vdW-DF2. In the model all sites are alike, and each fragment and top has the best place that was found, so on this face every site can act as the step's edge, and the terraces have no paths of their own. As the precursor lands, a ligand already lets go of much of its hold on the metal, so its binding includes that, and its first barriers aren't those of the whole molecule. Whether a search finds such a form is partly chance, and can make similar precursors' binding differ by over 2 eV. The precursor's carbon has no sink in the model's main runs, so any that stays shuts the face, and limits the growth by assumption. A lack of deposition by the precursor alone, or a window's upper end, is therefore no sign that it's stable. In the other limit, if its carbon can also become graphite with no barrier, which may be too easy, the precursor alone first goes on depositing at 275 °C in rev-vdW-DF2. Only bare C atoms and chains become graphite, so any other fragments can jam the face, and delay that by over 100 K.", "optB88-vdW": 423.0, "RPBE": 473.0}, {"member": "Ru(acac)2(CO)2", "note": "No temperature can be given in rev-vdW-DF2, r²SCAN+rVV10, optB88-vdW and RPBE. In the model all sites are alike, and each fragment and top has the best place that was found, so on this face every site can act as the step's edge, and the terraces have no paths of their own. The precursor's carbon has no sink in the model's main runs, so any that stays shuts the face, and limits the growth by assumption. A lack of deposition by the precursor alone, or a window's upper end, is therefore no sign that it's stable. In the other limit, if its carbon can also become graphite with no barrier, which may be too easy, the precursor alone first goes on depositing at 250 °C in rev-vdW-DF2. Only bare C atoms and chains become graphite, so any other fragments can jam the face, and delay that by over 100 K. Near or below the simulated amounts of O*, DFT's layers rebuild the face or react, so their saturation is unsure, and a real face may go on reacting."}, {"member": "Ru(acac)3", "note": "No temperature can be given in rev-vdW-DF2, r²SCAN+rVV10, optB88-vdW and RPBE. In the model all sites are alike, and each fragment and top has the best place that was found, so on this face every site can act as the step's edge, and the terraces have no paths of their own. As the precursor lands, a ligand already lets go of much of its hold on the metal, so its binding includes that, and its first barriers aren't those of the whole molecule. Whether a search finds such a form is partly chance, and can make similar precursors' binding differ by over 2 eV. The precursor's carbon has no sink in the model's main runs, so any that stays shuts the face, and limits the growth by assumption. A lack of deposition by the precursor alone, or a window's upper end, is therefore no sign that it's stable. In the other limit, if its carbon can also become graphite with no barrier, which may be too easy, the precursor alone first goes on depositing at 250 °C in rev-vdW-DF2. Only bare C atoms and chains become graphite, so any other fragments can jam the face, and delay that by over 100 K. Near or below the simulated amounts of O*, DFT's layers rebuild the face or react, so their saturation is unsure, and a real face may go on reacting."}, {"member": "Ru(chd)(CO)3", "note": "Perhaps lower in rev-vdW-DF2, optB88-vdW and RPBE. In the model all sites are alike, and each fragment and top has the best place that was found, so on this face every site can act as the step's edge, and the terraces have no paths of their own. As the precursor lands, a ligand already lets go of much of its hold on the metal, so its binding includes that, and its first barriers aren't those of the whole molecule. Whether a search finds such a form is partly chance, and can make similar precursors' binding differ by over 2 eV. The precursor's carbon has no sink in the model's main runs, so any that stays shuts the face, and limits the growth by assumption. A lack of deposition by the precursor alone, or a window's upper end, is therefore no sign that it's stable. In the other limit, if its carbon can also become graphite with no barrier, which may be too easy, the precursor alone first goes on depositing at 50 °C in rev-vdW-DF2. Only bare C atoms and chains become graphite, so any other fragments can jam the face, and delay that by over 100 K. Near or below the simulated amounts of O*, DFT's layers rebuild the face or react, so their saturation is unsure, and a real face may go on reacting.", "r²SCAN+rVV10": 348.0}, {"member": "Ru(cymene)(chd)", "note": "No temperature can be given in rev-vdW-DF2 and r²SCAN+rVV10. In the model all sites are alike, and each fragment and top has the best place that was found, so on this face every site can act as the step's edge, and the terraces have no paths of their own. As the precursor lands, a ligand already lets go of much of its hold on the metal, so its binding includes that, and its first barriers aren't those of the whole molecule. Whether a search finds such a form is partly chance, and can make similar precursors' binding differ by over 2 eV. The precursor's carbon has no sink in the model's main runs, so any that stays shuts the face, and limits the growth by assumption. A lack of deposition by the precursor alone, or a window's upper end, is therefore no sign that it's stable. In the other limit, if its carbon can also become graphite with no barrier, which may be too easy, the precursor alone first goes on depositing at 225 °C in rev-vdW-DF2. Only bare C atoms and chains become graphite, so any other fragments can jam the face, and delay that by over 100 K.", "optB88-vdW": 448.0}, {"member": "Ru(dmbd)(CO)3", "note": "No temperature can be given in rev-vdW-DF2, r²SCAN+rVV10, optB88-vdW and RPBE. In the model all sites are alike, and each fragment and top has the best place that was found, so on this face every site can act as the step's edge, and the terraces have no paths of their own. As the precursor lands, a ligand already lets go of much of its hold on the metal, so its binding includes that, and its first barriers aren't those of the whole molecule. Whether a search finds such a form is partly chance, and can make similar precursors' binding differ by over 2 eV. The precursor's carbon has no sink in the model's main runs, so any that stays shuts the face, and limits the growth by assumption. A lack of deposition by the precursor alone, or a window's upper end, is therefore no sign that it's stable. In the other limit, if its carbon can also become graphite with no barrier, which may be too easy, the precursor alone first goes on depositing at 200 °C in rev-vdW-DF2. Only bare C atoms and chains become graphite, so any other fragments can jam the face, and delay that by over 100 K. Near or below the simulated amounts of O*, DFT's layers rebuild the face or react, so their saturation is unsure, and a real face may go on reacting."}, {"member": "Ru(dmpd)2", "note": "No temperature can be given in rev-vdW-DF2, r²SCAN+rVV10, optB88-vdW and RPBE. In the model all sites are alike, and each fragment and top has the best place that was found, so on this face every site can act as the step's edge, and the terraces have no paths of their own. As the precursor lands, a ligand already lets go of much of its hold on the metal, so its binding includes that, and its first barriers aren't those of the whole molecule. Whether a search finds such a form is partly chance, and can make similar precursors' binding differ by over 2 eV. The precursor's carbon has no sink in the model's main runs, so any that stays shuts the face, and limits the growth by assumption. A lack of deposition by the precursor alone, or a window's upper end, is therefore no sign that it's stable. In the other limit, if its carbon can also become graphite with no barrier, which may be too easy, the precursor alone first goes on depositing at 175 °C in rev-vdW-DF2. Only bare C atoms and chains become graphite, so any other fragments can jam the face, and delay that by over 100 K."}, {"member": "Ru(tmm)(CO)3", "note": "No temperature can be given in rev-vdW-DF2, r²SCAN+rVV10, optB88-vdW and RPBE. In the model all sites are alike, and each fragment and top has the best place that was found, so on this face every site can act as the step's edge, and the terraces have no paths of their own. As the precursor lands, a ligand already lets go of much of its hold on the metal, so its binding includes that, and its first barriers aren't those of the whole molecule. Whether a search finds such a form is partly chance, and can make similar precursors' binding differ by over 2 eV. The precursor's carbon has no sink in the model's main runs, so any that stays shuts the face, and limits the growth by assumption. A lack of deposition by the precursor alone, or a window's upper end, is therefore no sign that it's stable. In the other limit, if its carbon can also become graphite with no barrier, which may be too easy, the precursor alone first goes on depositing at 125 °C in rev-vdW-DF2. Only bare C atoms and chains become graphite, so any other fragments can jam the face, and delay that by over 100 K. Near or below the simulated amounts of O*, DFT's layers rebuild the face or react, so their saturation is unsure, and a real face may go on reacting."}, {"member": "RuCp2", "note": "No temperature can be given in rev-vdW-DF2, r²SCAN+rVV10, optB88-vdW and RPBE. In the model all sites are alike, and each fragment and top has the best place that was found, so on this face every site can act as the step's edge, and the terraces have no paths of their own. As the precursor lands, a ligand already lets go of much of its hold on the metal, so its binding includes that, and its first barriers aren't those of the whole molecule. Whether a search finds such a form is partly chance, and can make similar precursors' binding differ by over 2 eV. The precursor's carbon has no sink in the model's main runs, so any that stays shuts the face, and limits the growth by assumption. A lack of deposition by the precursor alone, or a window's upper end, is therefore no sign that it's stable. In the other limit, if its carbon can also become graphite with no barrier, which may be too easy, the precursor alone first goes on depositing at 300 °C in rev-vdW-DF2. Only bare C atoms and chains become graphite, so any other fragments can jam the face, and delay that by over 100 K."}]}, {"quantity": "the lowest temperature at which one dose of the precursor by itself leaves a C atom a nm² in broken ligands, in K", "methods_and_checks": ["Our own mean-field simulations of thermal ALD on one face of the film, every 25 °C from 50 to 650 °C, with rate constants from plane-wave DFT: rev-vdW-DF2's structures and vibrations, and each functional's single points. Doses are 10 Pa of the precursor for 2 s and 100 Pa of each co-reactant for 10 s. optB88-vdW is close kin to rev-vdW-DF2, and RPBE has no dispersion, which can give a molecule a false barrier to landing. The model has only the film's own surface and buries free carbon only where a quantity says so, so it can miss the decomposition that ends a real window. It assumes that by-products never return, so that an uphill cycle can run, that a dose of Si or B limits itself, and that just one layer of a compound film can react in a cycle, and mixes freely. It also assumes that H and a co-reactant's own species don't crowd the precursor's, though in DFT's layers they do. Many windows rest on that, so a note gives rev-vdW-DF2's value with shared crowding where it differs. Each cycle has its own list of steps, whose choice can change a carbon-bearing precursor's growth hundreds of times, and decide whether there is any. A full layer can jam, since a step's products need their whole size in it, which can give a false lack of growth. Growth can be very sensitive to those sizes: making one residue 7% smaller cut one cycle's a hundredfold, and giving fragments that differ only in H their own sizes, in place of one, moved some onsets by over 200 K, in several functionals alike. Growth counts as the film's where it's near its composition, the precursor doesn't go on depositing with its residues, and no one foreign solid stays favoured, with over one atom a nm² of its foreign elements on the face, through all the doses (in unlimited growth, the precursor's) of the last cycle, or of most of the last ones where they swing. One usually is after some dose, so a real film may be impure. Growth doesn't count as self-limited where a longer dose of the precursor, or of a co-reactant with Al or Zn, was found to raise the deposit steeply, to several layers. All four functionals put every checked deposition from a halide, a carbonyl or RuO4 too far uphill, by about half of its enthalpy's mean size, so a lack of growth, or etching, may be false even where they agree. This model missed our pass mark against published processes (70% of each outcome right, and temperatures within 50 K, better than guessing their median and 75% in order). So did an earlier version, whose cases guided its changes. It ran at its own doses, on flat faces, and is fitted to no case, but wasn't built blind to any. Growth counted, self-limited or not, at any temperature that the paper tried, unless one foreign solid stayed favoured. The figures are rev-vdW-DF2's. Its new cases are too few for a pass. Of 6 processes that grew the metal, it grew it in 3, but all of those are just old cases with one more dose. In 6 that grew an oxide or a nitride, it grew no metal, but nothing else either. For 7 precursors, its temperatures of decomposition were a mean 219 K from the published ones (42% of the absolute temperature; +162 K with its sign), or 120 K (23%; +40 K) if their carbon can become graphite, against 85 K for guessing their median. Many of the published ones are only upper bounds, and one is disputed. On the old cases, which are no test of the changes, it grew the metal in 19 of the 24 that did (RPBE in 4, and rev-vdW-DF2 in 2 if every adsorbate crowds every other), and wrongly in 3 of the 11 that didn't. It was off by 78 K (16%; +58 K) in 18 lowest reported temperatures of growth, against 47 K for guessing, and by 267 K (50%; +255 K) in 8 of decomposition, or 126 K (24%; +37 K) with graphite, against 86 K. Temperatures outside 50 to 650 °C count as those ends, and without graphite 9 of the 15 precursors didn't decompose below 650 °C. Most of the processes that grew the metal burn the ligands of Ru, Rh or Ir, and none confirms the model's growth from a chloride, or of a silicide or an aluminide. The model also missed our pass mark on published processes for Co, Cu, Ni, Pt, W and four nitrides, with no silicide or aluminide among them. They were listed beforehand, but the model was then changed after runs on closely related cycles, and a few weren't calculated. In rev-vdW-DF2 it grew the metal in 13 of 15 that did (7 if every adsorbate crowds every other, and 4 in RPBE), though two of those were only a Cu precursor's own decomposition. The count stayed at 13 until more of nitrogen's steps were added, which made it 14, but that came after these results had been seen, so the gain is no test. It grew the metal in just 2 of 12 more that had been set aside as poorer tests. It grew a conducting nitride in 2 of 10 that did, and only from 450 °C. Of 28 that gave an oxide, another nitride or nothing, it wrongly grew the conductor in 11 (4 with that crowding), and nothing in 14. With O₂ or O₃ as the only co-reactant, all 12 processes of Co, Cu, Ni and W really gave oxides, but it gave the metal in 7. It was off by a mean 122 K (23% of the absolute temperature; +89 K with its sign) in 11 lowest reported temperatures of growth, most of all on the nitrides, against 79 K for guessing their median. In 11 temperatures of decomposition, many only bounds and none on Cu or Ni, it was off by 264 K (51%; +264 K), or 135 K (26%; +84 K) with graphite, against 66 K. Those figures count as 650 °C the 2 that didn't grow below that, and the 7 that didn't decompose (1 with graphite)."], "members": [{"member": "Ru(C2H5)Cp(CO)2", "note": "Perhaps lower in rev-vdW-DF2, r²SCAN+rVV10, optB88-vdW and RPBE. With shared crowding, 348 K. In the model all sites are alike, and each fragment and top has the best place that was found, so on this face every site can act as the step's edge, and the terraces have no paths of their own. As the precursor lands, a ligand already lets go of much of its hold on the metal, so its binding includes that, and its first barriers aren't those of the whole molecule. Whether a search finds such a form is partly chance, and can make similar precursors' binding differ by over 2 eV. The precursor's carbon has no sink in the model's main runs, so any that stays shuts the face, and limits the growth by assumption. A lack of deposition by the precursor alone, or a window's upper end, is therefore no sign that it's stable. In the other limit, if its carbon can also become graphite with no barrier, which may be too easy, the precursor alone first goes on depositing at 300 °C in rev-vdW-DF2. Only bare C atoms and chains become graphite, so any other fragments can jam the face, and delay that by over 100 K. Near or below the simulated amounts of O*, DFT's layers rebuild the face or react, so their saturation is unsure, and a real face may go on reacting."}, {"member": "Ru(C6H6)(chd)", "note": "Perhaps lower in rev-vdW-DF2, r²SCAN+rVV10 and optB88-vdW. At 300 °C in optB88-vdW the deposit rises in step with the precursor's dose, though the precursor alone deposits almost nothing. That run has only the shared steps, and may crowd the precursor's own O, N or Si differently, so either result may be false. In the model all sites are alike, and each fragment and top has the best place that was found, so on this face every site can act as the step's edge, and the terraces have no paths of their own. As the precursor lands, a ligand already lets go of much of its hold on the metal, so its binding includes that, and its first barriers aren't those of the whole molecule. Whether a search finds such a form is partly chance, and can make similar precursors' binding differ by over 2 eV. The precursor's carbon has no sink in the model's main runs, so any that stays shuts the face, and limits the growth by assumption. A lack of deposition by the precursor alone, or a window's upper end, is therefore no sign that it's stable. In the other limit, if its carbon can also become graphite with no barrier, which may be too easy, the precursor alone first goes on depositing at 300 °C in rev-vdW-DF2. Only bare C atoms and chains become graphite, so any other fragments can jam the face, and delay that by over 100 K.", "RPBE": 373.0}, {"member": "Ru(CH2CHCHCH2)(PhEt)", "note": "Perhaps lower in rev-vdW-DF2, r²SCAN+rVV10, optB88-vdW and RPBE. In the model all sites are alike, and each fragment and top has the best place that was found, so on this face every site can act as the step's edge, and the terraces have no paths of their own. As the precursor lands, a ligand already lets go of much of its hold on the metal, so its binding includes that, and its first barriers aren't those of the whole molecule. Whether a search finds such a form is partly chance, and can make similar precursors' binding differ by over 2 eV. The precursor's carbon has no sink in the model's main runs, so any that stays shuts the face, and limits the growth by assumption. A lack of deposition by the precursor alone, or a window's upper end, is therefore no sign that it's stable. In the other limit, if its carbon can also become graphite with no barrier, which may be too easy, the precursor alone first goes on depositing at 625 °C in rev-vdW-DF2. Only bare C atoms and chains become graphite, so any other fragments can jam the face, and delay that by over 100 K."}, {"member": "Ru(EtCp)(dmpd)", "note": "Perhaps lower in rev-vdW-DF2, r²SCAN+rVV10, optB88-vdW and RPBE. In the model all sites are alike, and each fragment and top has the best place that was found, so on this face every site can act as the step's edge, and the terraces have no paths of their own. As the precursor lands, a ligand already lets go of much of its hold on the metal, so its binding includes that, and its first barriers aren't those of the whole molecule. Whether a search finds such a form is partly chance, and can make similar precursors' binding differ by over 2 eV. The precursor's carbon has no sink in the model's main runs, so any that stays shuts the face, and limits the growth by assumption. A lack of deposition by the precursor alone, or a window's upper end, is therefore no sign that it's stable. In the other limit, if its carbon can also become graphite with no barrier, which may be too easy, the precursor alone first goes on depositing at 275 °C in rev-vdW-DF2. Only bare C atoms and chains become graphite, so any other fragments can jam the face, and delay that by over 100 K."}, {"member": "Ru(EtCp)2", "note": "Perhaps lower in rev-vdW-DF2, r²SCAN+rVV10 and optB88-vdW. In the model all sites are alike, and each fragment and top has the best place that was found, so on this face every site can act as the step's edge, and the terraces have no paths of their own. As the precursor lands, a ligand already lets go of much of its hold on the metal, so its binding includes that, and its first barriers aren't those of the whole molecule. Whether a search finds such a form is partly chance, and can make similar precursors' binding differ by over 2 eV. The precursor's carbon has no sink in the model's main runs, so any that stays shuts the face, and limits the growth by assumption. A lack of deposition by the precursor alone, or a window's upper end, is therefore no sign that it's stable. In the other limit, if its carbon can also become graphite with no barrier, which may be too easy, the precursor alone first goes on depositing at 300 °C in rev-vdW-DF2. Only bare C atoms and chains become graphite, so any other fragments can jam the face, and delay that by over 100 K."}, {"member": "Ru(Me-amd)2(CO)2", "note": "Perhaps lower in rev-vdW-DF2, r²SCAN+rVV10, optB88-vdW and RPBE. In the model all sites are alike, and each fragment and top has the best place that was found, so on this face every site can act as the step's edge, and the terraces have no paths of their own. As the precursor lands, a ligand already lets go of much of its hold on the metal, so its binding includes that, and its first barriers aren't those of the whole molecule. Whether a search finds such a form is partly chance, and can make similar precursors' binding differ by over 2 eV. The precursor's carbon has no sink in the model's main runs, so any that stays shuts the face, and limits the growth by assumption. A lack of deposition by the precursor alone, or a window's upper end, is therefore no sign that it's stable. In the other limit, if its carbon can also become graphite with no barrier, which may be too easy, the precursor alone first goes on depositing at 125 °C in rev-vdW-DF2. Only bare C atoms and chains become graphite, so any other fragments can jam the face, and delay that by over 100 K. Near or below the simulated amounts of O*, DFT's layers rebuild the face or react, so their saturation is unsure, and a real face may go on reacting."}, {"member": "Ru(PhEt)(chd)", "note": "Perhaps lower in rev-vdW-DF2, r²SCAN+rVV10, optB88-vdW and RPBE. In the model all sites are alike, and each fragment and top has the best place that was found, so on this face every site can act as the step's edge, and the terraces have no paths of their own. As the precursor lands, a ligand already lets go of much of its hold on the metal, so its binding includes that, and its first barriers aren't those of the whole molecule. Whether a search finds such a form is partly chance, and can make similar precursors' binding differ by over 2 eV. The precursor's carbon has no sink in the model's main runs, so any that stays shuts the face, and limits the growth by assumption. A lack of deposition by the precursor alone, or a window's upper end, is therefore no sign that it's stable. In the other limit, if its carbon can also become graphite with no barrier, which may be too easy, the precursor alone first goes on depositing at 275 °C in rev-vdW-DF2. Only bare C atoms and chains become graphite, so any other fragments can jam the face, and delay that by over 100 K."}, {"member": "Ru(acac)2(CO)2", "note": "Perhaps lower in rev-vdW-DF2, r²SCAN+rVV10, optB88-vdW and RPBE. In the model all sites are alike, and each fragment and top has the best place that was found, so on this face every site can act as the step's edge, and the terraces have no paths of their own. The precursor's carbon has no sink in the model's main runs, so any that stays shuts the face, and limits the growth by assumption. A lack of deposition by the precursor alone, or a window's upper end, is therefore no sign that it's stable. In the other limit, if its carbon can also become graphite with no barrier, which may be too easy, the precursor alone first goes on depositing at 250 °C in rev-vdW-DF2. Only bare C atoms and chains become graphite, so any other fragments can jam the face, and delay that by over 100 K. Near or below the simulated amounts of O*, DFT's layers rebuild the face or react, so their saturation is unsure, and a real face may go on reacting."}, {"member": "Ru(acac)3", "note": "Perhaps lower in rev-vdW-DF2, r²SCAN+rVV10, optB88-vdW and RPBE. In the model all sites are alike, and each fragment and top has the best place that was found, so on this face every site can act as the step's edge, and the terraces have no paths of their own. As the precursor lands, a ligand already lets go of much of its hold on the metal, so its binding includes that, and its first barriers aren't those of the whole molecule. Whether a search finds such a form is partly chance, and can make similar precursors' binding differ by over 2 eV. The precursor's carbon has no sink in the model's main runs, so any that stays shuts the face, and limits the growth by assumption. A lack of deposition by the precursor alone, or a window's upper end, is therefore no sign that it's stable. In the other limit, if its carbon can also become graphite with no barrier, which may be too easy, the precursor alone first goes on depositing at 250 °C in rev-vdW-DF2. Only bare C atoms and chains become graphite, so any other fragments can jam the face, and delay that by over 100 K. Near or below the simulated amounts of O*, DFT's layers rebuild the face or react, so their saturation is unsure, and a real face may go on reacting."}, {"member": "Ru(chd)(CO)3", "note": "In the model all sites are alike, and each fragment and top has the best place that was found, so on this face every site can act as the step's edge, and the terraces have no paths of their own. As the precursor lands, a ligand already lets go of much of its hold on the metal, so its binding includes that, and its first barriers aren't those of the whole molecule. Whether a search finds such a form is partly chance, and can make similar precursors' binding differ by over 2 eV. The precursor's carbon has no sink in the model's main runs, so any that stays shuts the face, and limits the growth by assumption. A lack of deposition by the precursor alone, or a window's upper end, is therefore no sign that it's stable. In the other limit, if its carbon can also become graphite with no barrier, which may be too easy, the precursor alone first goes on depositing at 50 °C in rev-vdW-DF2. Only bare C atoms and chains become graphite, so any other fragments can jam the face, and delay that by over 100 K. Near or below the simulated amounts of O*, DFT's layers rebuild the face or react, so their saturation is unsure, and a real face may go on reacting.", "rev-vdW-DF2": 348.0, "optB88-vdW": 373.0}, {"member": "Ru(cymene)(chd)", "note": "Perhaps lower in rev-vdW-DF2, r²SCAN+rVV10, optB88-vdW and RPBE. In the model all sites are alike, and each fragment and top has the best place that was found, so on this face every site can act as the step's edge, and the terraces have no paths of their own. As the precursor lands, a ligand already lets go of much of its hold on the metal, so its binding includes that, and its first barriers aren't those of the whole molecule. Whether a search finds such a form is partly chance, and can make similar precursors' binding differ by over 2 eV. The precursor's carbon has no sink in the model's main runs, so any that stays shuts the face, and limits the growth by assumption. A lack of deposition by the precursor alone, or a window's upper end, is therefore no sign that it's stable. In the other limit, if its carbon can also become graphite with no barrier, which may be too easy, the precursor alone first goes on depositing at 225 °C in rev-vdW-DF2. Only bare C atoms and chains become graphite, so any other fragments can jam the face, and delay that by over 100 K."}, {"member": "Ru(dmbd)(CO)3", "note": "Perhaps lower in rev-vdW-DF2, r²SCAN+rVV10, optB88-vdW and RPBE. In the model all sites are alike, and each fragment and top has the best place that was found, so on this face every site can act as the step's edge, and the terraces have no paths of their own. As the precursor lands, a ligand already lets go of much of its hold on the metal, so its binding includes that, and its first barriers aren't those of the whole molecule. Whether a search finds such a form is partly chance, and can make similar precursors' binding differ by over 2 eV. The precursor's carbon has no sink in the model's main runs, so any that stays shuts the face, and limits the growth by assumption. A lack of deposition by the precursor alone, or a window's upper end, is therefore no sign that it's stable. In the other limit, if its carbon can also become graphite with no barrier, which may be too easy, the precursor alone first goes on depositing at 200 °C in rev-vdW-DF2. Only bare C atoms and chains become graphite, so any other fragments can jam the face, and delay that by over 100 K. Near or below the simulated amounts of O*, DFT's layers rebuild the face or react, so their saturation is unsure, and a real face may go on reacting."}, {"member": "Ru(dmpd)2", "note": "Perhaps lower in rev-vdW-DF2, r²SCAN+rVV10, optB88-vdW and RPBE. In the model all sites are alike, and each fragment and top has the best place that was found, so on this face every site can act as the step's edge, and the terraces have no paths of their own. As the precursor lands, a ligand already lets go of much of its hold on the metal, so its binding includes that, and its first barriers aren't those of the whole molecule. Whether a search finds such a form is partly chance, and can make similar precursors' binding differ by over 2 eV. The precursor's carbon has no sink in the model's main runs, so any that stays shuts the face, and limits the growth by assumption. A lack of deposition by the precursor alone, or a window's upper end, is therefore no sign that it's stable. In the other limit, if its carbon can also become graphite with no barrier, which may be too easy, the precursor alone first goes on depositing at 175 °C in rev-vdW-DF2. Only bare C atoms and chains become graphite, so any other fragments can jam the face, and delay that by over 100 K."}, {"member": "Ru(tmm)(CO)3", "note": "Perhaps lower in rev-vdW-DF2, r²SCAN+rVV10, optB88-vdW and RPBE. In the model all sites are alike, and each fragment and top has the best place that was found, so on this face every site can act as the step's edge, and the terraces have no paths of their own. As the precursor lands, a ligand already lets go of much of its hold on the metal, so its binding includes that, and its first barriers aren't those of the whole molecule. Whether a search finds such a form is partly chance, and can make similar precursors' binding differ by over 2 eV. The precursor's carbon has no sink in the model's main runs, so any that stays shuts the face, and limits the growth by assumption. A lack of deposition by the precursor alone, or a window's upper end, is therefore no sign that it's stable. In the other limit, if its carbon can also become graphite with no barrier, which may be too easy, the precursor alone first goes on depositing at 125 °C in rev-vdW-DF2. Only bare C atoms and chains become graphite, so any other fragments can jam the face, and delay that by over 100 K. Near or below the simulated amounts of O*, DFT's layers rebuild the face or react, so their saturation is unsure, and a real face may go on reacting."}, {"member": "RuCp2", "note": "Perhaps lower in rev-vdW-DF2, r²SCAN+rVV10, optB88-vdW and RPBE. In the model all sites are alike, and each fragment and top has the best place that was found, so on this face every site can act as the step's edge, and the terraces have no paths of their own. As the precursor lands, a ligand already lets go of much of its hold on the metal, so its binding includes that, and its first barriers aren't those of the whole molecule. Whether a search finds such a form is partly chance, and can make similar precursors' binding differ by over 2 eV. The precursor's carbon has no sink in the model's main runs, so any that stays shuts the face, and limits the growth by assumption. A lack of deposition by the precursor alone, or a window's upper end, is therefore no sign that it's stable. In the other limit, if its carbon can also become graphite with no barrier, which may be too easy, the precursor alone first goes on depositing at 300 °C in rev-vdW-DF2. Only bare C atoms and chains become graphite, so any other fragments can jam the face, and delay that by over 100 K."}]}, {"quantity": "the lowest temperature at which the precursor by itself goes on depositing if its carbon can also become graphite with no barrier, in K", "methods_and_checks": ["Our own mean-field simulations of thermal ALD on one face of the film, every 25 °C from 50 to 650 °C, with rate constants from plane-wave DFT: rev-vdW-DF2's structures and vibrations, and each functional's single points. Doses are 10 Pa of the precursor for 2 s and 100 Pa of each co-reactant for 10 s. optB88-vdW is close kin to rev-vdW-DF2, and RPBE has no dispersion, which can give a molecule a false barrier to landing. The model has only the film's own surface and buries free carbon only where a quantity says so, so it can miss the decomposition that ends a real window. It assumes that by-products never return, so that an uphill cycle can run, that a dose of Si or B limits itself, and that just one layer of a compound film can react in a cycle, and mixes freely. It also assumes that H and a co-reactant's own species don't crowd the precursor's, though in DFT's layers they do. Many windows rest on that, so a note gives rev-vdW-DF2's value with shared crowding where it differs. Each cycle has its own list of steps, whose choice can change a carbon-bearing precursor's growth hundreds of times, and decide whether there is any. A full layer can jam, since a step's products need their whole size in it, which can give a false lack of growth. Growth can be very sensitive to those sizes: making one residue 7% smaller cut one cycle's a hundredfold, and giving fragments that differ only in H their own sizes, in place of one, moved some onsets by over 200 K, in several functionals alike. Growth counts as the film's where it's near its composition, the precursor doesn't go on depositing with its residues, and no one foreign solid stays favoured, with over one atom a nm² of its foreign elements on the face, through all the doses (in unlimited growth, the precursor's) of the last cycle, or of most of the last ones where they swing. One usually is after some dose, so a real film may be impure. Growth doesn't count as self-limited where a longer dose of the precursor, or of a co-reactant with Al or Zn, was found to raise the deposit steeply, to several layers. All four functionals put every checked deposition from a halide, a carbonyl or RuO4 too far uphill, by about half of its enthalpy's mean size, so a lack of growth, or etching, may be false even where they agree. This model missed our pass mark against published processes (70% of each outcome right, and temperatures within 50 K, better than guessing their median and 75% in order). So did an earlier version, whose cases guided its changes. It ran at its own doses, on flat faces, and is fitted to no case, but wasn't built blind to any. Growth counted, self-limited or not, at any temperature that the paper tried, unless one foreign solid stayed favoured. The figures are rev-vdW-DF2's. Its new cases are too few for a pass. Of 6 processes that grew the metal, it grew it in 3, but all of those are just old cases with one more dose. In 6 that grew an oxide or a nitride, it grew no metal, but nothing else either. For 7 precursors, its temperatures of decomposition were a mean 219 K from the published ones (42% of the absolute temperature; +162 K with its sign), or 120 K (23%; +40 K) if their carbon can become graphite, against 85 K for guessing their median. Many of the published ones are only upper bounds, and one is disputed. On the old cases, which are no test of the changes, it grew the metal in 19 of the 24 that did (RPBE in 4, and rev-vdW-DF2 in 2 if every adsorbate crowds every other), and wrongly in 3 of the 11 that didn't. It was off by 78 K (16%; +58 K) in 18 lowest reported temperatures of growth, against 47 K for guessing, and by 267 K (50%; +255 K) in 8 of decomposition, or 126 K (24%; +37 K) with graphite, against 86 K. Temperatures outside 50 to 650 °C count as those ends, and without graphite 9 of the 15 precursors didn't decompose below 650 °C. Most of the processes that grew the metal burn the ligands of Ru, Rh or Ir, and none confirms the model's growth from a chloride, or of a silicide or an aluminide. The model also missed our pass mark on published processes for Co, Cu, Ni, Pt, W and four nitrides, with no silicide or aluminide among them. They were listed beforehand, but the model was then changed after runs on closely related cycles, and a few weren't calculated. In rev-vdW-DF2 it grew the metal in 13 of 15 that did (7 if every adsorbate crowds every other, and 4 in RPBE), though two of those were only a Cu precursor's own decomposition. The count stayed at 13 until more of nitrogen's steps were added, which made it 14, but that came after these results had been seen, so the gain is no test. It grew the metal in just 2 of 12 more that had been set aside as poorer tests. It grew a conducting nitride in 2 of 10 that did, and only from 450 °C. Of 28 that gave an oxide, another nitride or nothing, it wrongly grew the conductor in 11 (4 with that crowding), and nothing in 14. With O₂ or O₃ as the only co-reactant, all 12 processes of Co, Cu, Ni and W really gave oxides, but it gave the metal in 7. It was off by a mean 122 K (23% of the absolute temperature; +89 K with its sign) in 11 lowest reported temperatures of growth, most of all on the nitrides, against 79 K for guessing their median. In 11 temperatures of decomposition, many only bounds and none on Cu or Ni, it was off by 264 K (51%; +264 K), or 135 K (26%; +84 K) with graphite, against 66 K. Those figures count as 650 °C the 2 that didn't grow below that, and the 7 that didn't decompose (1 with graphite)."], "members": [{"member": "Ru(C2H5)Cp(CO)2", "note": "In the model all sites are alike, and each fragment and top has the best place that was found, so on this face every site can act as the step's edge, and the terraces have no paths of their own. As the precursor lands, a ligand already lets go of much of its hold on the metal, so its binding includes that, and its first barriers aren't those of the whole molecule. Whether a search finds such a form is partly chance, and can make similar precursors' binding differ by over 2 eV. The precursor's carbon has no sink in the model's main runs, so any that stays shuts the face, and limits the growth by assumption. A lack of deposition by the precursor alone, or a window's upper end, is therefore no sign that it's stable. In the other limit, if its carbon can also become graphite with no barrier, which may be too easy, the precursor alone first goes on depositing at 300 °C in rev-vdW-DF2. Only bare C atoms and chains become graphite, so any other fragments can jam the face, and delay that by over 100 K. Near or below the simulated amounts of O*, DFT's layers rebuild the face or react, so their saturation is unsure, and a real face may go on reacting.", "rev-vdW-DF2": 573.0, "r²SCAN+rVV10": 623.0, "optB88-vdW": 573.0}, {"member": "Ru(C6H6)(chd)", "note": "At 300 °C in optB88-vdW the deposit rises in step with the precursor's dose, though the precursor alone deposits almost nothing. That run has only the shared steps, and may crowd the precursor's own O, N or Si differently, so either result may be false. In the model all sites are alike, and each fragment and top has the best place that was found, so on this face every site can act as the step's edge, and the terraces have no paths of their own. As the precursor lands, a ligand already lets go of much of its hold on the metal, so its binding includes that, and its first barriers aren't those of the whole molecule. Whether a search finds such a form is partly chance, and can make similar precursors' binding differ by over 2 eV. The precursor's carbon has no sink in the model's main runs, so any that stays shuts the face, and limits the growth by assumption. A lack of deposition by the precursor alone, or a window's upper end, is therefore no sign that it's stable. In the other limit, if its carbon can also become graphite with no barrier, which may be too easy, the precursor alone first goes on depositing at 300 °C in rev-vdW-DF2. Only bare C atoms and chains become graphite, so any other fragments can jam the face, and delay that by over 100 K.", "rev-vdW-DF2": 573.0, "r²SCAN+rVV10": 623.0, "optB88-vdW": 573.0, "RPBE": 498.0}, {"member": "Ru(CH2CHCHCH2)(PhEt)", "note": "No temperature can be given in r²SCAN+rVV10. In the model all sites are alike, and each fragment and top has the best place that was found, so on this face every site can act as the step's edge, and the terraces have no paths of their own. As the precursor lands, a ligand already lets go of much of its hold on the metal, so its binding includes that, and its first barriers aren't those of the whole molecule. Whether a search finds such a form is partly chance, and can make similar precursors' binding differ by over 2 eV. The precursor's carbon has no sink in the model's main runs, so any that stays shuts the face, and limits the growth by assumption. A lack of deposition by the precursor alone, or a window's upper end, is therefore no sign that it's stable. In the other limit, if its carbon can also become graphite with no barrier, which may be too easy, the precursor alone first goes on depositing at 625 °C in rev-vdW-DF2. Only bare C atoms and chains become graphite, so any other fragments can jam the face, and delay that by over 100 K.", "rev-vdW-DF2": 898.0, "optB88-vdW": 473.0, "RPBE": 473.0}, {"member": "Ru(EtCp)(dmpd)", "note": "In the model all sites are alike, and each fragment and top has the best place that was found, so on this face every site can act as the step's edge, and the terraces have no paths of their own. As the precursor lands, a ligand already lets go of much of its hold on the metal, so its binding includes that, and its first barriers aren't those of the whole molecule. Whether a search finds such a form is partly chance, and can make similar precursors' binding differ by over 2 eV. The precursor's carbon has no sink in the model's main runs, so any that stays shuts the face, and limits the growth by assumption. A lack of deposition by the precursor alone, or a window's upper end, is therefore no sign that it's stable. In the other limit, if its carbon can also become graphite with no barrier, which may be too easy, the precursor alone first goes on depositing at 275 °C in rev-vdW-DF2. Only bare C atoms and chains become graphite, so any other fragments can jam the face, and delay that by over 100 K.", "r²SCAN+rVV10": 598.0, "optB88-vdW": 573.0}, {"member": "Ru(EtCp)2", "note": "In the model all sites are alike, and each fragment and top has the best place that was found, so on this face every site can act as the step's edge, and the terraces have no paths of their own. As the precursor lands, a ligand already lets go of much of its hold on the metal, so its binding includes that, and its first barriers aren't those of the whole molecule. Whether a search finds such a form is partly chance, and can make similar precursors' binding differ by over 2 eV. The precursor's carbon has no sink in the model's main runs, so any that stays shuts the face, and limits the growth by assumption. A lack of deposition by the precursor alone, or a window's upper end, is therefore no sign that it's stable. In the other limit, if its carbon can also become graphite with no barrier, which may be too easy, the precursor alone first goes on depositing at 300 °C in rev-vdW-DF2. Only bare C atoms and chains become graphite, so any other fragments can jam the face, and delay that by over 100 K.", "rev-vdW-DF2": 573.0, "r²SCAN+rVV10": 623.0, "optB88-vdW": 573.0, "RPBE": 773.0}, {"member": "Ru(Me-amd)2(CO)2", "note": "With shared crowding, 348 K. In the model all sites are alike, and each fragment and top has the best place that was found, so on this face every site can act as the step's edge, and the terraces have no paths of their own. As the precursor lands, a ligand already lets go of much of its hold on the metal, so its binding includes that, and its first barriers aren't those of the whole molecule. Whether a search finds such a form is partly chance, and can make similar precursors' binding differ by over 2 eV. The precursor's carbon has no sink in the model's main runs, so any that stays shuts the face, and limits the growth by assumption. A lack of deposition by the precursor alone, or a window's upper end, is therefore no sign that it's stable. In the other limit, if its carbon can also become graphite with no barrier, which may be too easy, the precursor alone first goes on depositing at 125 °C in rev-vdW-DF2. Only bare C atoms and chains become graphite, so any other fragments can jam the face, and delay that by over 100 K. Near or below the simulated amounts of O*, DFT's layers rebuild the face or react, so their saturation is unsure, and a real face may go on reacting.", "r²SCAN+rVV10": 423.0, "optB88-vdW": 448.0}, {"member": "Ru(PhEt)(chd)", "note": "In the model all sites are alike, and each fragment and top has the best place that was found, so on this face every site can act as the step's edge, and the terraces have no paths of their own. As the precursor lands, a ligand already lets go of much of its hold on the metal, so its binding includes that, and its first barriers aren't those of the whole molecule. Whether a search finds such a form is partly chance, and can make similar precursors' binding differ by over 2 eV. The precursor's carbon has no sink in the model's main runs, so any that stays shuts the face, and limits the growth by assumption. A lack of deposition by the precursor alone, or a window's upper end, is therefore no sign that it's stable. In the other limit, if its carbon can also become graphite with no barrier, which may be too easy, the precursor alone first goes on depositing at 275 °C in rev-vdW-DF2. Only bare C atoms and chains become graphite, so any other fragments can jam the face, and delay that by over 100 K.", "optB88-vdW": 423.0, "RPBE": 473.0}, {"member": "Ru(acac)2(CO)2", "note": "No temperature can be given in RPBE. In the model all sites are alike, and each fragment and top has the best place that was found, so on this face every site can act as the step's edge, and the terraces have no paths of their own. The precursor's carbon has no sink in the model's main runs, so any that stays shuts the face, and limits the growth by assumption. A lack of deposition by the precursor alone, or a window's upper end, is therefore no sign that it's stable. In the other limit, if its carbon can also become graphite with no barrier, which may be too easy, the precursor alone first goes on depositing at 250 °C in rev-vdW-DF2. Only bare C atoms and chains become graphite, so any other fragments can jam the face, and delay that by over 100 K. Near or below the simulated amounts of O*, DFT's layers rebuild the face or react, so their saturation is unsure, and a real face may go on reacting.", "rev-vdW-DF2": 523.0, "optB88-vdW": 523.0}, {"member": "Ru(acac)3", "note": "No temperature can be given in RPBE. In the model all sites are alike, and each fragment and top has the best place that was found, so on this face every site can act as the step's edge, and the terraces have no paths of their own. As the precursor lands, a ligand already lets go of much of its hold on the metal, so its binding includes that, and its first barriers aren't those of the whole molecule. Whether a search finds such a form is partly chance, and can make similar precursors' binding differ by over 2 eV. The precursor's carbon has no sink in the model's main runs, so any that stays shuts the face, and limits the growth by assumption. A lack of deposition by the precursor alone, or a window's upper end, is therefore no sign that it's stable. In the other limit, if its carbon can also become graphite with no barrier, which may be too easy, the precursor alone first goes on depositing at 250 °C in rev-vdW-DF2. Only bare C atoms and chains become graphite, so any other fragments can jam the face, and delay that by over 100 K. Near or below the simulated amounts of O*, DFT's layers rebuild the face or react, so their saturation is unsure, and a real face may go on reacting.", "rev-vdW-DF2": 523.0, "optB88-vdW": 523.0}, {"member": "Ru(chd)(CO)3", "note": "Perhaps lower in rev-vdW-DF2, optB88-vdW and RPBE. In the model all sites are alike, and each fragment and top has the best place that was found, so on this face every site can act as the step's edge, and the terraces have no paths of their own. As the precursor lands, a ligand already lets go of much of its hold on the metal, so its binding includes that, and its first barriers aren't those of the whole molecule. Whether a search finds such a form is partly chance, and can make similar precursors' binding differ by over 2 eV. The precursor's carbon has no sink in the model's main runs, so any that stays shuts the face, and limits the growth by assumption. A lack of deposition by the precursor alone, or a window's upper end, is therefore no sign that it's stable. In the other limit, if its carbon can also become graphite with no barrier, which may be too easy, the precursor alone first goes on depositing at 50 °C in rev-vdW-DF2. Only bare C atoms and chains become graphite, so any other fragments can jam the face, and delay that by over 100 K. Near or below the simulated amounts of O*, DFT's layers rebuild the face or react, so their saturation is unsure, and a real face may go on reacting.", "r²SCAN+rVV10": 348.0}, {"member": "Ru(cymene)(chd)", "note": "In the model all sites are alike, and each fragment and top has the best place that was found, so on this face every site can act as the step's edge, and the terraces have no paths of their own. As the precursor lands, a ligand already lets go of much of its hold on the metal, so its binding includes that, and its first barriers aren't those of the whole molecule. Whether a search finds such a form is partly chance, and can make similar precursors' binding differ by over 2 eV. The precursor's carbon has no sink in the model's main runs, so any that stays shuts the face, and limits the growth by assumption. A lack of deposition by the precursor alone, or a window's upper end, is therefore no sign that it's stable. In the other limit, if its carbon can also become graphite with no barrier, which may be too easy, the precursor alone first goes on depositing at 225 °C in rev-vdW-DF2. Only bare C atoms and chains become graphite, so any other fragments can jam the face, and delay that by over 100 K.", "rev-vdW-DF2": 498.0, "optB88-vdW": 448.0}, {"member": "Ru(dmbd)(CO)3", "note": "With shared crowding, 448 K. In the model all sites are alike, and each fragment and top has the best place that was found, so on this face every site can act as the step's edge, and the terraces have no paths of their own. As the precursor lands, a ligand already lets go of much of its hold on the metal, so its binding includes that, and its first barriers aren't those of the whole molecule. Whether a search finds such a form is partly chance, and can make similar precursors' binding differ by over 2 eV. The precursor's carbon has no sink in the model's main runs, so any that stays shuts the face, and limits the growth by assumption. A lack of deposition by the precursor alone, or a window's upper end, is therefore no sign that it's stable. In the other limit, if its carbon can also become graphite with no barrier, which may be too easy, the precursor alone first goes on depositing at 200 °C in rev-vdW-DF2. Only bare C atoms and chains become graphite, so any other fragments can jam the face, and delay that by over 100 K. Near or below the simulated amounts of O*, DFT's layers rebuild the face or react, so their saturation is unsure, and a real face may go on reacting.", "rev-vdW-DF2": 473.0, "r²SCAN+rVV10": 498.0, "optB88-vdW": 473.0, "RPBE": 473.0}, {"member": "Ru(dmpd)2", "note": "In the model all sites are alike, and each fragment and top has the best place that was found, so on this face every site can act as the step's edge, and the terraces have no paths of their own. As the precursor lands, a ligand already lets go of much of its hold on the metal, so its binding includes that, and its first barriers aren't those of the whole molecule. Whether a search finds such a form is partly chance, and can make similar precursors' binding differ by over 2 eV. The precursor's carbon has no sink in the model's main runs, so any that stays shuts the face, and limits the growth by assumption. A lack of deposition by the precursor alone, or a window's upper end, is therefore no sign that it's stable. In the other limit, if its carbon can also become graphite with no barrier, which may be too easy, the precursor alone first goes on depositing at 175 °C in rev-vdW-DF2. Only bare C atoms and chains become graphite, so any other fragments can jam the face, and delay that by over 100 K.", "rev-vdW-DF2": 448.0, "r²SCAN+rVV10": 498.0, "optB88-vdW": 473.0, "RPBE": 473.0}, {"member": "Ru(tmm)(CO)3", "note": "In the model all sites are alike, and each fragment and top has the best place that was found, so on this face every site can act as the step's edge, and the terraces have no paths of their own. As the precursor lands, a ligand already lets go of much of its hold on the metal, so its binding includes that, and its first barriers aren't those of the whole molecule. Whether a search finds such a form is partly chance, and can make similar precursors' binding differ by over 2 eV. The precursor's carbon has no sink in the model's main runs, so any that stays shuts the face, and limits the growth by assumption. A lack of deposition by the precursor alone, or a window's upper end, is therefore no sign that it's stable. In the other limit, if its carbon can also become graphite with no barrier, which may be too easy, the precursor alone first goes on depositing at 125 °C in rev-vdW-DF2. Only bare C atoms and chains become graphite, so any other fragments can jam the face, and delay that by over 100 K. Near or below the simulated amounts of O*, DFT's layers rebuild the face or react, so their saturation is unsure, and a real face may go on reacting.", "r²SCAN+rVV10": 423.0}, {"member": "RuCp2", "note": "In the model all sites are alike, and each fragment and top has the best place that was found, so on this face every site can act as the step's edge, and the terraces have no paths of their own. As the precursor lands, a ligand already lets go of much of its hold on the metal, so its binding includes that, and its first barriers aren't those of the whole molecule. Whether a search finds such a form is partly chance, and can make similar precursors' binding differ by over 2 eV. The precursor's carbon has no sink in the model's main runs, so any that stays shuts the face, and limits the growth by assumption. A lack of deposition by the precursor alone, or a window's upper end, is therefore no sign that it's stable. In the other limit, if its carbon can also become graphite with no barrier, which may be too easy, the precursor alone first goes on depositing at 300 °C in rev-vdW-DF2. Only bare C atoms and chains become graphite, so any other fragments can jam the face, and delay that by over 100 K.", "rev-vdW-DF2": 573.0, "r²SCAN+rVV10": 623.0, "optB88-vdW": 573.0, "RPBE": 573.0}]}, {"quantity": "the width of the film's window of self-limited growth up to 400 °C, in K (25 for each temperature in it)", "methods_and_checks": ["Our own mean-field simulations of thermal ALD on one face of the film, every 25 °C from 50 to 650 °C, with rate constants from plane-wave DFT: rev-vdW-DF2's structures and vibrations, and each functional's single points. Doses are 10 Pa of the precursor for 2 s and 100 Pa of each co-reactant for 10 s. optB88-vdW is close kin to rev-vdW-DF2, and RPBE has no dispersion, which can give a molecule a false barrier to landing. The model has only the film's own surface and buries free carbon only where a quantity says so, so it can miss the decomposition that ends a real window. It assumes that by-products never return, so that an uphill cycle can run, that a dose of Si or B limits itself, and that just one layer of a compound film can react in a cycle, and mixes freely. It also assumes that H and a co-reactant's own species don't crowd the precursor's, though in DFT's layers they do. Many windows rest on that, so a note gives rev-vdW-DF2's value with shared crowding where it differs. Each cycle has its own list of steps, whose choice can change a carbon-bearing precursor's growth hundreds of times, and decide whether there is any. A full layer can jam, since a step's products need their whole size in it, which can give a false lack of growth. Growth can be very sensitive to those sizes: making one residue 7% smaller cut one cycle's a hundredfold, and giving fragments that differ only in H their own sizes, in place of one, moved some onsets by over 200 K, in several functionals alike. Growth counts as the film's where it's near its composition, the precursor doesn't go on depositing with its residues, and no one foreign solid stays favoured, with over one atom a nm² of its foreign elements on the face, through all the doses (in unlimited growth, the precursor's) of the last cycle, or of most of the last ones where they swing. One usually is after some dose, so a real film may be impure. Growth doesn't count as self-limited where a longer dose of the precursor, or of a co-reactant with Al or Zn, was found to raise the deposit steeply, to several layers. All four functionals put every checked deposition from a halide, a carbonyl or RuO4 too far uphill, by about half of its enthalpy's mean size, so a lack of growth, or etching, may be false even where they agree. This model missed our pass mark against published processes (70% of each outcome right, and temperatures within 50 K, better than guessing their median and 75% in order). So did an earlier version, whose cases guided its changes. It ran at its own doses, on flat faces, and is fitted to no case, but wasn't built blind to any. Growth counted, self-limited or not, at any temperature that the paper tried, unless one foreign solid stayed favoured. The figures are rev-vdW-DF2's. Its new cases are too few for a pass. Of 6 processes that grew the metal, it grew it in 3, but all of those are just old cases with one more dose. In 6 that grew an oxide or a nitride, it grew no metal, but nothing else either. For 7 precursors, its temperatures of decomposition were a mean 219 K from the published ones (42% of the absolute temperature; +162 K with its sign), or 120 K (23%; +40 K) if their carbon can become graphite, against 85 K for guessing their median. Many of the published ones are only upper bounds, and one is disputed. On the old cases, which are no test of the changes, it grew the metal in 19 of the 24 that did (RPBE in 4, and rev-vdW-DF2 in 2 if every adsorbate crowds every other), and wrongly in 3 of the 11 that didn't. It was off by 78 K (16%; +58 K) in 18 lowest reported temperatures of growth, against 47 K for guessing, and by 267 K (50%; +255 K) in 8 of decomposition, or 126 K (24%; +37 K) with graphite, against 86 K. Temperatures outside 50 to 650 °C count as those ends, and without graphite 9 of the 15 precursors didn't decompose below 650 °C. Most of the processes that grew the metal burn the ligands of Ru, Rh or Ir, and none confirms the model's growth from a chloride, or of a silicide or an aluminide. The model also missed our pass mark on published processes for Co, Cu, Ni, Pt, W and four nitrides, with no silicide or aluminide among them. They were listed beforehand, but the model was then changed after runs on closely related cycles, and a few weren't calculated. In rev-vdW-DF2 it grew the metal in 13 of 15 that did (7 if every adsorbate crowds every other, and 4 in RPBE), though two of those were only a Cu precursor's own decomposition. The count stayed at 13 until more of nitrogen's steps were added, which made it 14, but that came after these results had been seen, so the gain is no test. It grew the metal in just 2 of 12 more that had been set aside as poorer tests. It grew a conducting nitride in 2 of 10 that did, and only from 450 °C. Of 28 that gave an oxide, another nitride or nothing, it wrongly grew the conductor in 11 (4 with that crowding), and nothing in 14. With O₂ or O₃ as the only co-reactant, all 12 processes of Co, Cu, Ni and W really gave oxides, but it gave the metal in 7. It was off by a mean 122 K (23% of the absolute temperature; +89 K with its sign) in 11 lowest reported temperatures of growth, most of all on the nitrides, against 79 K for guessing their median. In 11 temperatures of decomposition, many only bounds and none on Cu or Ni, it was off by 264 K (51%; +264 K), or 135 K (26%; +84 K) with graphite, against 66 K. Those figures count as 650 °C the 2 that didn't grow below that, and the 7 that didn't decompose (1 with graphite)."], "members": [{"member": "Ru(C2H5)Cp(CO)2", "note": "With shared crowding, 25 K. The precursor's own deposition leaves 125 K of rev-vdW-DF2's window if its carbon can also become graphite with no barrier. At 300 °C rev-vdW-DF2 favours solid C after Ru(C2H5)Cp(CO)2, by 0.06 eV an atom; and RuO2 after O2, by 0.68 eV an atom. The model keeps such atoms on top, for another dose to remove, so a real film may be less pure, or that solid. In the model all sites are alike, and each fragment and top has the best place that was found, so on this face every site can act as the step's edge, and the terraces have no paths of their own. As the precursor lands, a ligand already lets go of much of its hold on the metal, so its binding includes that, and its first barriers aren't those of the whole molecule. Whether a search finds such a form is partly chance, and can make similar precursors' binding differ by over 2 eV. The precursor's carbon has no sink in the model's main runs, so any that stays shuts the face, and limits the growth by assumption. A lack of deposition by the precursor alone, or a window's upper end, is therefore no sign that it's stable. In the other limit, if its carbon can also become graphite with no barrier, which may be too easy, the precursor alone first goes on depositing at 300 °C in rev-vdW-DF2. Only bare C atoms and chains become graphite, so any other fragments can jam the face, and delay that by over 100 K. RuO2 or RuO3 leaves as fast as its vapour pressure in the model allows at 550 to 650 °C in rev-vdW-DF2; 600 to 650 °C in r²SCAN+rVV10; 525 to 650 °C in optB88-vdW; 400 to 575 °C in RPBE. That rate is an upper bound, and the pressure can be several powers of ten off, so any etching, onset or end of growth there is unsure. Up to 400 °C the film is etched as RuO4 in only some functionals (275 to 400 °C in RPBE), so that may be their error. Near or below the simulated amounts of O*, DFT's layers rebuild the face or react, so their saturation is unsure, and a real face may go on reacting.", "rev-vdW-DF2": 250.0, "r²SCAN+rVV10": 225.0, "optB88-vdW": 225.0, "RPBE": 75.0}, {"member": "Ru(C6H6)(chd)", "note": "At 300 °C in optB88-vdW the deposit rises in step with the precursor's dose, though the precursor alone deposits almost nothing. That run has only the shared steps, and may crowd the precursor's own O, N or Si differently, so either result may be false. In the model all sites are alike, and each fragment and top has the best place that was found, so on this face every site can act as the step's edge, and the terraces have no paths of their own. As the precursor lands, a ligand already lets go of much of its hold on the metal, so its binding includes that, and its first barriers aren't those of the whole molecule. Whether a search finds such a form is partly chance, and can make similar precursors' binding differ by over 2 eV. The precursor's carbon has no sink in the model's main runs, so any that stays shuts the face, and limits the growth by assumption. A lack of deposition by the precursor alone, or a window's upper end, is therefore no sign that it's stable. In the other limit, if its carbon can also become graphite with no barrier, which may be too easy, the precursor alone first goes on depositing at 300 °C in rev-vdW-DF2. Only bare C atoms and chains become graphite, so any other fragments can jam the face, and delay that by over 100 K. RuO2 or RuO3 leaves as fast as its vapour pressure in the model allows at 550 to 650 °C in rev-vdW-DF2; 600 to 650 °C in r²SCAN+rVV10; 525 to 650 °C in optB88-vdW; 400 to 575 °C in RPBE. That rate is an upper bound, and the pressure can be several powers of ten off, so any etching, onset or end of growth there is unsure. Growth counts as self-limited at 500 °C in rev-vdW-DF2; 550 °C in r²SCAN+rVV10; 500 to 525 °C in optB88-vdW, though it's unlimited at a lower temperature. Only thresholds tell the two apart, so it may still rise in step with the dose. At 275 °C in optB88-vdW the cycles don't settle, but swing, and their mean is given. Such swings need the model's uniform layer, and may not be real. Up to 400 °C the film is etched as RuO4 in only some functionals (300 to 400 °C in RPBE), so that may be their error. Near or below the simulated amounts of O*, DFT's layers rebuild the face or react, so their saturation is unsure, and a real face may go on reacting.", "rev-vdW-DF2": 0.0, "r²SCAN+rVV10": 0.0, "optB88-vdW": 0.0, "RPBE": 25.0}, {"member": "Ru(CH2CHCHCH2)(PhEt)", "note": "With shared crowding, 0 K. At 250 °C rev-vdW-DF2 favours solid C after Ru(CH2CHCHCH2)(PhEt), by 0.44 eV an atom; and RuO2 after O2, by 0.72 eV an atom. The model keeps such atoms on top, for another dose to remove, so a real film may be less pure, or that solid. In the model all sites are alike, and each fragment and top has the best place that was found, so on this face every site can act as the step's edge, and the terraces have no paths of their own. As the precursor lands, a ligand already lets go of much of its hold on the metal, so its binding includes that, and its first barriers aren't those of the whole molecule. Whether a search finds such a form is partly chance, and can make similar precursors' binding differ by over 2 eV. The precursor's carbon has no sink in the model's main runs, so any that stays shuts the face, and limits the growth by assumption. A lack of deposition by the precursor alone, or a window's upper end, is therefore no sign that it's stable. In the other limit, if its carbon can also become graphite with no barrier, which may be too easy, the precursor alone first goes on depositing at 625 °C in rev-vdW-DF2. Only bare C atoms and chains become graphite, so any other fragments can jam the face, and delay that by over 100 K. RuO2 or RuO3 leaves as fast as its vapour pressure in the model allows at 550 to 650 °C in rev-vdW-DF2; 600 to 650 °C in r²SCAN+rVV10; 525 to 650 °C in optB88-vdW; 400 to 575 °C in RPBE. That rate is an upper bound, and the pressure can be several powers of ten off, so any etching, onset or end of growth there is unsure. Growth counts as self-limited at 400 to 500 °C in rev-vdW-DF2; 375 to 525 °C in r²SCAN+rVV10; 525 °C in optB88-vdW, though it's unlimited at a lower temperature. Only thresholds tell the two apart, so it may still rise in step with the dose. Up to 400 °C the film is etched as RuO4 in only some functionals (200 and 325 to 400 °C in RPBE), so that may be their error. Near or below the simulated amounts of O*, DFT's layers rebuild the face or react, so their saturation is unsure, and a real face may go on reacting.", "rev-vdW-DF2": 150.0, "r²SCAN+rVV10": 175.0, "optB88-vdW": 0.0, "RPBE": 0.0}, {"member": "Ru(EtCp)(dmpd)", "note": "With shared crowding, 25 K. The precursor's own deposition leaves 125 K of rev-vdW-DF2's window if its carbon can also become graphite with no barrier. At 300 °C rev-vdW-DF2 favours solid C after Ru(EtCp)(dmpd), by 0.08 eV an atom; and RuO2 after O2, by 0.68 eV an atom. The model keeps such atoms on top, for another dose to remove, so a real film may be less pure, or that solid. In the model all sites are alike, and each fragment and top has the best place that was found, so on this face every site can act as the step's edge, and the terraces have no paths of their own. As the precursor lands, a ligand already lets go of much of its hold on the metal, so its binding includes that, and its first barriers aren't those of the whole molecule. Whether a search finds such a form is partly chance, and can make similar precursors' binding differ by over 2 eV. The precursor's carbon has no sink in the model's main runs, so any that stays shuts the face, and limits the growth by assumption. A lack of deposition by the precursor alone, or a window's upper end, is therefore no sign that it's stable. In the other limit, if its carbon can also become graphite with no barrier, which may be too easy, the precursor alone first goes on depositing at 275 °C in rev-vdW-DF2. Only bare C atoms and chains become graphite, so any other fragments can jam the face, and delay that by over 100 K. RuO2 or RuO3 leaves as fast as its vapour pressure in the model allows at 550 to 650 °C in rev-vdW-DF2; 600 to 650 °C in r²SCAN+rVV10; 525 to 650 °C in optB88-vdW; 400 to 575 °C in RPBE. That rate is an upper bound, and the pressure can be several powers of ten off, so any etching, onset or end of growth there is unsure. Up to 400 °C the film is etched as RuO4 in only some functionals (250 to 400 °C in RPBE), so that may be their error. Near or below the simulated amounts of O*, DFT's layers rebuild the face or react, so their saturation is unsure, and a real face may go on reacting.", "rev-vdW-DF2": 250.0, "r²SCAN+rVV10": 225.0, "optB88-vdW": 225.0, "RPBE": 75.0}, {"member": "Ru(EtCp)2", "note": "With shared crowding, 0 K. The precursor's own deposition leaves 125 K of rev-vdW-DF2's window if its carbon can also become graphite with no barrier. At 300 °C rev-vdW-DF2 favours solid RuO2 after O2, by 0.68 eV an atom. The model keeps such atoms on top, for another dose to remove, so a real film may be less pure, or that solid. In the model all sites are alike, and each fragment and top has the best place that was found, so on this face every site can act as the step's edge, and the terraces have no paths of their own. As the precursor lands, a ligand already lets go of much of its hold on the metal, so its binding includes that, and its first barriers aren't those of the whole molecule. Whether a search finds such a form is partly chance, and can make similar precursors' binding differ by over 2 eV. The precursor's carbon has no sink in the model's main runs, so any that stays shuts the face, and limits the growth by assumption. A lack of deposition by the precursor alone, or a window's upper end, is therefore no sign that it's stable. In the other limit, if its carbon can also become graphite with no barrier, which may be too easy, the precursor alone first goes on depositing at 300 °C in rev-vdW-DF2. Only bare C atoms and chains become graphite, so any other fragments can jam the face, and delay that by over 100 K. RuO2 or RuO3 leaves as fast as its vapour pressure in the model allows at 550 to 650 °C in rev-vdW-DF2; 600 to 650 °C in r²SCAN+rVV10; 525 to 650 °C in optB88-vdW; 400 to 575 °C in RPBE. That rate is an upper bound, and the pressure can be several powers of ten off, so any etching, onset or end of growth there is unsure. Up to 400 °C the film is etched as RuO4 in only some functionals (200 to 400 °C in RPBE), so that may be their error. Near or below the simulated amounts of O*, DFT's layers rebuild the face or react, so their saturation is unsure, and a real face may go on reacting.", "rev-vdW-DF2": 250.0, "r²SCAN+rVV10": 225.0, "optB88-vdW": 225.0, "RPBE": 0.0}, {"member": "Ru(Me-amd)2(CO)2", "note": "With shared crowding, 0 K. The precursor's own deposition leaves 0 K of rev-vdW-DF2's window if its carbon can also become graphite with no barrier. At 325 °C rev-vdW-DF2 favours solid RuO2 after O2, by 0.66 eV an atom. The model keeps such atoms on top, for another dose to remove, so a real film may be less pure, or that solid. In the model all sites are alike, and each fragment and top has the best place that was found, so on this face every site can act as the step's edge, and the terraces have no paths of their own. As the precursor lands, a ligand already lets go of much of its hold on the metal, so its binding includes that, and its first barriers aren't those of the whole molecule. Whether a search finds such a form is partly chance, and can make similar precursors' binding differ by over 2 eV. The precursor's carbon has no sink in the model's main runs, so any that stays shuts the face, and limits the growth by assumption. A lack of deposition by the precursor alone, or a window's upper end, is therefore no sign that it's stable. In the other limit, if its carbon can also become graphite with no barrier, which may be too easy, the precursor alone first goes on depositing at 125 °C in rev-vdW-DF2. Only bare C atoms and chains become graphite, so any other fragments can jam the face, and delay that by over 100 K. RuO2 or RuO3 leaves as fast as its vapour pressure in the model allows at 550 to 650 °C in rev-vdW-DF2; 600 to 650 °C in r²SCAN+rVV10; 525 to 650 °C in optB88-vdW; 400 to 575 °C in RPBE. That rate is an upper bound, and the pressure can be several powers of ten off, so any etching, onset or end of growth there is unsure. Growth counts as self-limited at 125 and 250 to 500 °C in optB88-vdW, though it's unlimited at a lower temperature. Only thresholds tell the two apart, so it may still rise in step with the dose. At 125 °C in optB88-vdW the cycles don't settle, but swing, and their mean is given. Such swings need the model's uniform layer, and may not be real. Up to 400 °C the film is etched as RuO4 in only some functionals (300 to 400 °C in RPBE), so that may be their error. Near or below the simulated amounts of O*, DFT's layers rebuild the face or react, so their saturation is unsure, and a real face may go on reacting.", "rev-vdW-DF2": 200.0, "r²SCAN+rVV10": 200.0, "optB88-vdW": 175.0, "RPBE": 0.0}, {"member": "Ru(PhEt)(chd)", "note": "In the model all sites are alike, and each fragment and top has the best place that was found, so on this face every site can act as the step's edge, and the terraces have no paths of their own. As the precursor lands, a ligand already lets go of much of its hold on the metal, so its binding includes that, and its first barriers aren't those of the whole molecule. Whether a search finds such a form is partly chance, and can make similar precursors' binding differ by over 2 eV. The precursor's carbon has no sink in the model's main runs, so any that stays shuts the face, and limits the growth by assumption. A lack of deposition by the precursor alone, or a window's upper end, is therefore no sign that it's stable. In the other limit, if its carbon can also become graphite with no barrier, which may be too easy, the precursor alone first goes on depositing at 275 °C in rev-vdW-DF2. Only bare C atoms and chains become graphite, so any other fragments can jam the face, and delay that by over 100 K. RuO2 or RuO3 leaves as fast as its vapour pressure in the model allows at 550 to 650 °C in rev-vdW-DF2; 600 to 650 °C in r²SCAN+rVV10; 525 to 650 °C in optB88-vdW; 400 to 575 °C in RPBE. That rate is an upper bound, and the pressure can be several powers of ten off, so any etching, onset or end of growth there is unsure. At 275 °C in rev-vdW-DF2; 275 °C in r²SCAN+rVV10; 225 °C in RPBE the cycles don't settle, but swing, and their mean is given. Such swings need the model's uniform layer, and may not be real. Up to 400 °C the film is etched as RuO4 in only some functionals (350 to 400 °C in RPBE), so that may be their error. Near or below the simulated amounts of O*, DFT's layers rebuild the face or react, so their saturation is unsure, and a real face may go on reacting.", "rev-vdW-DF2": 0.0, "r²SCAN+rVV10": 0.0, "optB88-vdW": 0.0, "RPBE": 0.0}, {"member": "Ru(acac)2(CO)2", "note": "With shared crowding, 0 K. The precursor's own deposition leaves 50 K of rev-vdW-DF2's window if its carbon can also become graphite with no barrier. At 325 °C rev-vdW-DF2 favours solid C after Ru(acac)2(CO)2, by 0.51 eV an atom; and RuO2 after O2, by 0.66 eV an atom. The model keeps such atoms on top, for another dose to remove, so a real film may be less pure, or that solid. In the model all sites are alike, and each fragment and top has the best place that was found, so on this face every site can act as the step's edge, and the terraces have no paths of their own. The precursor's carbon has no sink in the model's main runs, so any that stays shuts the face, and limits the growth by assumption. A lack of deposition by the precursor alone, or a window's upper end, is therefore no sign that it's stable. In the other limit, if its carbon can also become graphite with no barrier, which may be too easy, the precursor alone first goes on depositing at 250 °C in rev-vdW-DF2. Only bare C atoms and chains become graphite, so any other fragments can jam the face, and delay that by over 100 K. RuO2 or RuO3 leaves as fast as its vapour pressure in the model allows at 550 to 650 °C in rev-vdW-DF2; 600 to 650 °C in r²SCAN+rVV10; 525 to 650 °C in optB88-vdW; 400 to 575 °C in RPBE. That rate is an upper bound, and the pressure can be several powers of ten off, so any etching, onset or end of growth there is unsure. Up to 400 °C the film is etched as RuO4 in only some functionals (250 to 400 °C in RPBE), so that may be their error. Near or below the simulated amounts of O*, DFT's layers rebuild the face or react, so their saturation is unsure, and a real face may go on reacting.", "rev-vdW-DF2": 200.0, "r²SCAN+rVV10": 250.0, "optB88-vdW": 200.0, "RPBE": 25.0}, {"member": "Ru(acac)3", "note": "With shared crowding, 0 K. The precursor's own deposition leaves 75 K of rev-vdW-DF2's window if its carbon can also become graphite with no barrier. At 300 °C rev-vdW-DF2 favours solid C after Ru(acac)3, by 0.52 eV an atom; and RuO2 after O2, by 0.68 eV an atom. The model keeps such atoms on top, for another dose to remove, so a real film may be less pure, or that solid. In the model all sites are alike, and each fragment and top has the best place that was found, so on this face every site can act as the step's edge, and the terraces have no paths of their own. As the precursor lands, a ligand already lets go of much of its hold on the metal, so its binding includes that, and its first barriers aren't those of the whole molecule. Whether a search finds such a form is partly chance, and can make similar precursors' binding differ by over 2 eV. The precursor's carbon has no sink in the model's main runs, so any that stays shuts the face, and limits the growth by assumption. A lack of deposition by the precursor alone, or a window's upper end, is therefore no sign that it's stable. In the other limit, if its carbon can also become graphite with no barrier, which may be too easy, the precursor alone first goes on depositing at 250 °C in rev-vdW-DF2. Only bare C atoms and chains become graphite, so any other fragments can jam the face, and delay that by over 100 K. RuO2 or RuO3 leaves as fast as its vapour pressure in the model allows at 550 to 650 °C in rev-vdW-DF2; 600 to 650 °C in r²SCAN+rVV10; 525 to 650 °C in optB88-vdW; 400 to 575 °C in RPBE. That rate is an upper bound, and the pressure can be several powers of ten off, so any etching, onset or end of growth there is unsure. Up to 400 °C the film is etched as RuO4 in only some functionals (250 to 400 °C in RPBE), so that may be their error. Near or below the simulated amounts of O*, DFT's layers rebuild the face or react, so their saturation is unsure, and a real face may go on reacting.", "rev-vdW-DF2": 225.0, "r²SCAN+rVV10": 275.0, "optB88-vdW": 200.0, "RPBE": 75.0}, {"member": "Ru(chd)(CO)3", "note": "With shared crowding, 0 K. At 50 °C rev-vdW-DF2 favours solid C after Ru(chd)(CO)3, by 0.05 eV an atom; and RuO2 after O2, by 0.89 eV an atom. The model keeps such atoms on top, for another dose to remove, so a real film may be less pure, or that solid. In the model all sites are alike, and each fragment and top has the best place that was found, so on this face every site can act as the step's edge, and the terraces have no paths of their own. As the precursor lands, a ligand already lets go of much of its hold on the metal, so its binding includes that, and its first barriers aren't those of the whole molecule. Whether a search finds such a form is partly chance, and can make similar precursors' binding differ by over 2 eV. The precursor's carbon has no sink in the model's main runs, so any that stays shuts the face, and limits the growth by assumption. A lack of deposition by the precursor alone, or a window's upper end, is therefore no sign that it's stable. In the other limit, if its carbon can also become graphite with no barrier, which may be too easy, the precursor alone first goes on depositing at 50 °C in rev-vdW-DF2. Only bare C atoms and chains become graphite, so any other fragments can jam the face, and delay that by over 100 K. RuO2 or RuO3 leaves as fast as its vapour pressure in the model allows at 550 to 650 °C in rev-vdW-DF2; 600 to 650 °C in r²SCAN+rVV10; 525 to 650 °C in optB88-vdW; 400 to 575 °C in RPBE. That rate is an upper bound, and the pressure can be several powers of ten off, so any etching, onset or end of growth there is unsure. Near or below the simulated amounts of O*, DFT's layers rebuild the face or react, so their saturation is unsure, and a real face may go on reacting.", "rev-vdW-DF2": 25.0, "r²SCAN+rVV10": 25.0, "optB88-vdW": 0.0, "RPBE": 0.0}, {"member": "Ru(cymene)(chd)", "note": "In the model all sites are alike, and each fragment and top has the best place that was found, so on this face every site can act as the step's edge, and the terraces have no paths of their own. As the precursor lands, a ligand already lets go of much of its hold on the metal, so its binding includes that, and its first barriers aren't those of the whole molecule. Whether a search finds such a form is partly chance, and can make similar precursors' binding differ by over 2 eV. The precursor's carbon has no sink in the model's main runs, so any that stays shuts the face, and limits the growth by assumption. A lack of deposition by the precursor alone, or a window's upper end, is therefore no sign that it's stable. In the other limit, if its carbon can also become graphite with no barrier, which may be too easy, the precursor alone first goes on depositing at 225 °C in rev-vdW-DF2. Only bare C atoms and chains become graphite, so any other fragments can jam the face, and delay that by over 100 K. RuO2 or RuO3 leaves as fast as its vapour pressure in the model allows at 550 to 650 °C in rev-vdW-DF2; 600 to 650 °C in r²SCAN+rVV10; 525 to 650 °C in optB88-vdW; 400 to 575 °C in RPBE. That rate is an upper bound, and the pressure can be several powers of ten off, so any etching, onset or end of growth there is unsure. Up to 400 °C the film is etched as RuO4 in only some functionals (200 °C in RPBE), so that may be their error. Near or below the simulated amounts of O*, DFT's layers rebuild the face or react, so their saturation is unsure, and a real face may go on reacting.", "rev-vdW-DF2": 0.0, "r²SCAN+rVV10": 50.0, "optB88-vdW": 0.0, "RPBE": 0.0}, {"member": "Ru(dmbd)(CO)3", "note": "With shared crowding, 0 K. The precursor's own deposition leaves 50 K of rev-vdW-DF2's window if its carbon can also become graphite with no barrier. At 300 °C rev-vdW-DF2 favours solid C after Ru(dmbd)(CO)3, by 0.77 eV an atom; and RuO2 after O2, by 0.68 eV an atom. The model keeps such atoms on top, for another dose to remove, so a real film may be less pure, or that solid. In the model all sites are alike, and each fragment and top has the best place that was found, so on this face every site can act as the step's edge, and the terraces have no paths of their own. As the precursor lands, a ligand already lets go of much of its hold on the metal, so its binding includes that, and its first barriers aren't those of the whole molecule. Whether a search finds such a form is partly chance, and can make similar precursors' binding differ by over 2 eV. The precursor's carbon has no sink in the model's main runs, so any that stays shuts the face, and limits the growth by assumption. A lack of deposition by the precursor alone, or a window's upper end, is therefore no sign that it's stable. In the other limit, if its carbon can also become graphite with no barrier, which may be too easy, the precursor alone first goes on depositing at 200 °C in rev-vdW-DF2. Only bare C atoms and chains become graphite, so any other fragments can jam the face, and delay that by over 100 K. RuO2 or RuO3 leaves as fast as its vapour pressure in the model allows at 550 to 650 °C in rev-vdW-DF2; 600 to 650 °C in r²SCAN+rVV10; 525 to 650 °C in optB88-vdW; 400 to 575 °C in RPBE. That rate is an upper bound, and the pressure can be several powers of ten off, so any etching, onset or end of growth there is unsure. Growth counts as self-limited at 275 °C in RPBE, though it's unlimited at a lower temperature. Only thresholds tell the two apart, so it may still rise in step with the dose. At 175 °C in rev-vdW-DF2; 200 °C in r²SCAN+rVV10; 175 °C in optB88-vdW the cycles don't settle, but swing, and their mean is given. Such swings need the model's uniform layer, and may not be real. Up to 400 °C the film is etched as RuO4 in only some functionals (300 to 400 °C in RPBE), so that may be their error. Near or below the simulated amounts of O*, DFT's layers rebuild the face or react, so their saturation is unsure, and a real face may go on reacting.", "rev-vdW-DF2": 250.0, "r²SCAN+rVV10": 200.0, "optB88-vdW": 250.0, "RPBE": 25.0}, {"member": "Ru(dmpd)2", "note": "With shared crowding, 0 K. The precursor's own deposition leaves 0 K of rev-vdW-DF2's window if its carbon can also become graphite with no barrier. At 300 °C rev-vdW-DF2 favours solid C after Ru(dmpd)2, by 0.64 eV an atom; and RuO2 after O2, by 0.68 eV an atom. The model keeps such atoms on top, for another dose to remove, so a real film may be less pure, or that solid. In the model all sites are alike, and each fragment and top has the best place that was found, so on this face every site can act as the step's edge, and the terraces have no paths of their own. As the precursor lands, a ligand already lets go of much of its hold on the metal, so its binding includes that, and its first barriers aren't those of the whole molecule. Whether a search finds such a form is partly chance, and can make similar precursors' binding differ by over 2 eV. The precursor's carbon has no sink in the model's main runs, so any that stays shuts the face, and limits the growth by assumption. A lack of deposition by the precursor alone, or a window's upper end, is therefore no sign that it's stable. In the other limit, if its carbon can also become graphite with no barrier, which may be too easy, the precursor alone first goes on depositing at 175 °C in rev-vdW-DF2. Only bare C atoms and chains become graphite, so any other fragments can jam the face, and delay that by over 100 K. RuO2 or RuO3 leaves as fast as its vapour pressure in the model allows at 550 to 650 °C in rev-vdW-DF2; 600 to 650 °C in r²SCAN+rVV10; 525 to 650 °C in optB88-vdW; 400 to 575 °C in RPBE. That rate is an upper bound, and the pressure can be several powers of ten off, so any etching, onset or end of growth there is unsure. Up to 400 °C the film is etched as RuO4 in only some functionals (250 to 400 °C in RPBE), so that may be their error. Near or below the simulated amounts of O*, DFT's layers rebuild the face or react, so their saturation is unsure, and a real face may go on reacting.", "rev-vdW-DF2": 250.0, "r²SCAN+rVV10": 225.0, "optB88-vdW": 175.0, "RPBE": 100.0}, {"member": "Ru(tmm)(CO)3", "note": "With shared crowding, 0 K. The precursor's own deposition leaves 0 K of rev-vdW-DF2's window if its carbon can also become graphite with no barrier. At 275 °C rev-vdW-DF2 favours solid C after Ru(tmm)(CO)3, by 0.94 eV an atom; and RuO2 after O2, by 0.70 eV an atom. The model keeps such atoms on top, for another dose to remove, so a real film may be less pure, or that solid. In the model all sites are alike, and each fragment and top has the best place that was found, so on this face every site can act as the step's edge, and the terraces have no paths of their own. As the precursor lands, a ligand already lets go of much of its hold on the metal, so its binding includes that, and its first barriers aren't those of the whole molecule. Whether a search finds such a form is partly chance, and can make similar precursors' binding differ by over 2 eV. The precursor's carbon has no sink in the model's main runs, so any that stays shuts the face, and limits the growth by assumption. A lack of deposition by the precursor alone, or a window's upper end, is therefore no sign that it's stable. In the other limit, if its carbon can also become graphite with no barrier, which may be too easy, the precursor alone first goes on depositing at 125 °C in rev-vdW-DF2. Only bare C atoms and chains become graphite, so any other fragments can jam the face, and delay that by over 100 K. RuO2 or RuO3 leaves as fast as its vapour pressure in the model allows at 550 to 650 °C in rev-vdW-DF2; 600 to 650 °C in r²SCAN+rVV10; 525 to 650 °C in optB88-vdW; 400 to 575 °C in RPBE. That rate is an upper bound, and the pressure can be several powers of ten off, so any etching, onset or end of growth there is unsure. Up to 400 °C the film is etched as RuO4 in only some functionals (275 to 400 °C in RPBE), so that may be their error. Near or below the simulated amounts of O*, DFT's layers rebuild the face or react, so their saturation is unsure, and a real face may go on reacting.", "rev-vdW-DF2": 300.0, "r²SCAN+rVV10": 300.0, "optB88-vdW": 275.0, "RPBE": 75.0}, {"member": "RuCp2", "note": "With shared crowding, 0 K. The precursor's own deposition leaves 125 K of rev-vdW-DF2's window if its carbon can also become graphite with no barrier. At 300 °C rev-vdW-DF2 favours solid C after RuCp2, by 0.05 eV an atom; and RuO2 after O2, by 0.68 eV an atom. The model keeps such atoms on top, for another dose to remove, so a real film may be less pure, or that solid. In the model all sites are alike, and each fragment and top has the best place that was found, so on this face every site can act as the step's edge, and the terraces have no paths of their own. As the precursor lands, a ligand already lets go of much of its hold on the metal, so its binding includes that, and its first barriers aren't those of the whole molecule. Whether a search finds such a form is partly chance, and can make similar precursors' binding differ by over 2 eV. The precursor's carbon has no sink in the model's main runs, so any that stays shuts the face, and limits the growth by assumption. A lack of deposition by the precursor alone, or a window's upper end, is therefore no sign that it's stable. In the other limit, if its carbon can also become graphite with no barrier, which may be too easy, the precursor alone first goes on depositing at 300 °C in rev-vdW-DF2. Only bare C atoms and chains become graphite, so any other fragments can jam the face, and delay that by over 100 K. RuO2 or RuO3 leaves as fast as its vapour pressure in the model allows at 550 to 650 °C in rev-vdW-DF2; 600 to 650 °C in r²SCAN+rVV10; 525 to 650 °C in optB88-vdW; 400 to 575 °C in RPBE. That rate is an upper bound, and the pressure can be several powers of ten off, so any etching, onset or end of growth there is unsure. Up to 400 °C the film is etched as RuO4 in only some functionals (275 to 400 °C in RPBE), so that may be their error. Near or below the simulated amounts of O*, DFT's layers rebuild the face or react, so their saturation is unsure, and a real face may go on reacting.", "rev-vdW-DF2": 250.0, "r²SCAN+rVV10": 200.0, "optB88-vdW": 225.0, "RPBE": 50.0}], "agreement": {"margin": 25.0, "all methods but RPBE": {"on_each_member's_sign": {"agree": 10, "disagree": 0, "too_close_to_tell": 5}, "on_each_pair's_order": {"agree": 54, "disagree": 3, "too_close_to_tell": 48}}, "all methods": {"on_each_member's_sign": {"agree": 6, "disagree": 0, "too_close_to_tell": 9}, "on_each_pair's_order": {"agree": 31, "disagree": 6, "too_close_to_tell": 68}}, "r²SCAN+rVV10 against rev-vdW-DF2": {"on_each_member's_sign": {"agree": 11, "disagree": 0, "too_close_to_tell": 4}, "on_each_pair's_order": {"agree": 59, "disagree": 2, "too_close_to_tell": 44}, "mean_difference": -1.67, "mean_absolute_difference_as_percent_of_the_mean_size": 14.4, "mean_absolute_difference_in_changes_between_members_as_percent_of_their_mean_size": 32.3}, "optB88-vdW against rev-vdW-DF2": {"on_each_member's_sign": {"agree": 10, "disagree": 0, "too_close_to_tell": 5}, "on_each_pair's_order": {"agree": 64, "disagree": 0, "too_close_to_tell": 41}, "mean_difference": -28.3, "mean_absolute_difference_as_percent_of_the_mean_size": 16.3, "mean_absolute_difference_in_changes_between_members_as_percent_of_their_mean_size": 29.0}, "RPBE against rev-vdW-DF2": {"on_each_member's_sign": {"agree": 6, "disagree": 0, "too_close_to_tell": 9}, "on_each_pair's_order": {"agree": 40, "disagree": 0, "too_close_to_tell": 65}, "mean_difference": -138.0, "mean_absolute_difference_as_percent_of_the_mean_size": 81.7, "mean_absolute_difference_in_changes_between_members_as_percent_of_their_mean_size": 85.9}}}]}